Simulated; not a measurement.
{"series": "Thermal ALD on Ru(10-15) with O2 and then H2", "what_changes": "the metal's precursor", "about": "These values are gathered from the members' own records, and the series may have further members that aren't given here. A pair of members is compared in the methods that have both. The methods disagree on it if two put it in opposite orders, each by more than any stated margin, and it's otherwise too close to tell if one is within that margin. Signs are counted likewise. A percentage is null where the mean size is within the margin. Agreement between methods doesn't show that they're right.", "quantities": [{"quantity": "the lowest temperature at which the film grows, limited or not, in K", "methods_and_checks": ["Our own mean-field simulations of thermal ALD on one face of the film, every 25 °C from 50 to 650 °C, with rate constants from plane-wave DFT: rev-vdW-DF2's structures and vibrations, and each functional's single points. The model has only the film's own surface and buries free carbon only where a quantity says so, so it can miss the decomposition that ends a real window. It assumes that by-products never return, so that an uphill cycle can run, that a dose of Si or B limits itself, and that just one layer of a compound film can react in a cycle, and mixes freely. It also assumes that H and a co-reactant's own species don't crowd the precursor's, though in DFT's layers they do. Many windows rest on that, so a note gives rev-vdW-DF2's value with shared crowding where it differs. Each cycle has its own list of steps, whose choice can change a carbon-bearing precursor's growth hundreds of times, and decide whether there is any. A full layer can jam, since a step's products need their whole size in it, which can give a false lack of growth. Growth can be very sensitive to those sizes: making one residue 7% smaller cut one cycle's a hundredfold, and giving fragments that differ only in H their own sizes, in place of one, moved some onsets by over 200 K, in several functionals alike. Growth counts as the film's where it's near its composition, the precursor doesn't go on depositing with its residues, and no one foreign solid stays favoured, with over one atom a nm² of its foreign elements on the face, through all the doses (in unlimited growth, the precursor's) of the last cycle, or of most of the last ones where they swing. One usually is after some dose, so a real film may be impure. Growth doesn't count as self-limited where a longer dose of the precursor, or of a co-reactant with Al or Zn, was found to raise the deposit steeply, to several layers. All four functionals put every checked deposition from a halide, a carbonyl or RuO4 too far uphill, by about half of its enthalpy's mean size, so a lack of growth, or etching, may be false even where they agree. This model missed our pass mark against published processes (70% of each outcome right, and temperatures within 50 K, better than guessing their median and 75% in order). So did an earlier version, whose cases guided its changes. It ran at its own doses, on flat faces, and is fitted to no case, but wasn't built blind to any. Growth counted, self-limited or not, at any temperature that the paper tried, unless one foreign solid stayed favoured. The figures are rev-vdW-DF2's. Its new cases are too few for a pass. Of 6 processes that grew the metal, it grew it in 3, but all of those are just old cases with one more dose. In 6 that grew an oxide or a nitride, it grew no metal, but nothing else either. For 7 precursors, its temperatures of decomposition were a mean 219 K from the published ones (42% of the absolute temperature; +162 K with its sign), or 120 K (23%; +40 K) if their carbon can become graphite, against 85 K for guessing their median. Many of the published ones are only upper bounds, and one is disputed. On the old cases, which are no test of the changes, it grew the metal in 19 of the 24 that did (RPBE in 4, and rev-vdW-DF2 in 2 if every adsorbate crowds every other), and wrongly in 3 of the 11 that didn't. It was off by 78 K (16%; +58 K) in 18 lowest reported temperatures of growth, against 47 K for guessing, and by 267 K (50%; +255 K) in 8 of decomposition, or 126 K (24%; +37 K) with graphite, against 86 K. Temperatures outside 50 to 650 °C count as those ends, and without graphite 9 of the 15 precursors didn't decompose below 650 °C. Most of the processes that grew the metal burn the ligands of Ru, Rh or Ir, and none confirms the model's growth from a chloride, or of a silicide or an aluminide. The model also missed our pass mark on published processes for Co, Cu, Ni, Pt, W and four nitrides, with no silicide or aluminide among them. They were listed beforehand, but the model was then changed after runs on closely related cycles, and a few weren't calculated. In rev-vdW-DF2 it grew the metal in 13 of 15 that did (7 if every adsorbate crowds every other, and 4 in RPBE), though two of those were only a Cu precursor's own decomposition. The count stayed at 13 until more of nitrogen's steps were added, which made it 14, but that came after these results had been seen, so the gain is no test. It grew the metal in just 2 of 12 more that had been set aside as poorer tests. It grew a conducting nitride in 2 of 10 that did, and only from 450 °C. Of 28 that gave an oxide, another nitride or nothing, it wrongly grew the conductor in 11 (4 with that crowding), and nothing in 14. With O₂ or O₃ as the only co-reactant, all 12 processes of Co, Cu, Ni and W really gave oxides, but it gave the metal in 7. It was off by a mean 122 K (23% of the absolute temperature; +89 K with its sign) in 11 lowest reported temperatures of growth, most of all on the nitrides, against 79 K for guessing their median. In 11 temperatures of decomposition, many only bounds and none on Cu or Ni, it was off by 264 K (51%; +264 K), or 135 K (26%; +84 K) with graphite, against 66 K. Those figures count as 650 °C the 2 that didn't grow below that, and the 7 that didn't decompose (1 with graphite)."], "members": [{"member": "Ru(C2H5)Cp(CO)2", "note": "With shared crowding, 498 K. At 275 °C rev-vdW-DF2 favours solid C after Ru(C2H5)Cp(CO)2, by 0.56 eV an atom; and RuO2 after O2, by 0.70 eV an atom. The model keeps such atoms on top, for another dose to remove, so a real film may be less pure, or that solid. In the model all sites are alike, and each fragment and top has the best place that was found, so on this face every site can act as the step's edge, and the terraces have no paths of their own. As the precursor lands, a ligand already lets go of much of its hold on the metal, so its binding includes that, and its first barriers aren't those of the whole molecule. Whether a search finds such a form is partly chance, and can make similar precursors' binding differ by over 2 eV. The precursor's carbon has no sink in the model's main runs, so any that stays shuts the face, and limits the growth by assumption. A lack of deposition by the precursor alone, or a window's upper end, is therefore no sign that it's stable. In the other limit, if its carbon can also become graphite with no barrier, which may be too easy, the precursor alone first goes on depositing at 300 °C in rev-vdW-DF2. RuO2 or RuO3 leaves as fast as its vapour pressure in the model allows at 550 to 650 °C in rev-vdW-DF2; 600 to 650 °C in r²SCAN+rVV10; 525 to 650 °C in optB88-vdW; 400 to 575 °C in RPBE. That rate is an upper bound, and the pressure can be several powers of ten off, so any etching, onset or end of growth there is unsure. Up to 400 °C the film is etched as RuO4 in only some functionals (275 to 400 °C in RPBE), so that may be their error.", "rev-vdW-DF2": 423.0, "r²SCAN+rVV10": 448.0, "optB88-vdW": 448.0, "RPBE": 423.0}, {"member": "Ru(C6H6)(chd)", "note": "Perhaps lower in optB88-vdW. With shared crowding, 748 K. At 275 °C rev-vdW-DF2 favours solid C after Ru(C6H6)(chd), by 0.55 eV an atom; and RuO2 after O2, by 0.70 eV an atom. The model keeps such atoms on top, for another dose to remove, so a real film may be less pure, or that solid. At 250 °C in RPBE the deposit rises in step with the precursor's dose, though the precursor alone deposits almost nothing. That run has only the shared steps, and may crowd the precursor's own O, N or Si differently, so either result may be false. In the model all sites are alike, and each fragment and top has the best place that was found, so on this face every site can act as the step's edge, and the terraces have no paths of their own. As the precursor lands, a ligand already lets go of much of its hold on the metal, so its binding includes that, and its first barriers aren't those of the whole molecule. Whether a search finds such a form is partly chance, and can make similar precursors' binding differ by over 2 eV. The precursor's carbon has no sink in the model's main runs, so any that stays shuts the face, and limits the growth by assumption. A lack of deposition by the precursor alone, or a window's upper end, is therefore no sign that it's stable. In the other limit, if its carbon can also become graphite with no barrier, which may be too easy, the precursor alone first goes on depositing at 300 °C in rev-vdW-DF2. RuO2 or RuO3 leaves as fast as its vapour pressure in the model allows at 550 to 650 °C in rev-vdW-DF2; 600 to 650 °C in r²SCAN+rVV10; 525 to 650 °C in optB88-vdW; 400 to 575 °C in RPBE. That rate is an upper bound, and the pressure can be several powers of ten off, so any etching, onset or end of growth there is unsure. Growth counts as self-limited at 475 to 500 °C in rev-vdW-DF2; 500 to 550 °C in r²SCAN+rVV10; 275 to 300 and 400 to 500 °C in optB88-vdW, though it's unlimited at a lower temperature. Only thresholds tell the two apart, so it may still rise in step with the dose. At 250 °C in rev-vdW-DF2; 300 °C in r²SCAN+rVV10; 275 °C in optB88-vdW the cycles don't settle, but swing, and their mean is given. Such swings need the model's uniform layer, and may not be real. Up to 400 °C the film is etched as RuO4 in only some functionals (275 to 400 °C in RPBE), so that may be their error.", "rev-vdW-DF2": 523.0, "r²SCAN+rVV10": 573.0, "RPBE": 348.0}, {"member": "Ru(CH2CHCHCH2)(PhEt)", "note": "Perhaps lower in optB88-vdW. With shared crowding, 523 K. The cycles already deposit from 373 K in RPBE (solid C), and only the favouring of that solid keeps this from counting. How much of it would form wasn't calculated. At 275 °C rev-vdW-DF2 favours solid C after Ru(CH2CHCHCH2)(PhEt), by 0.83 eV an atom; and RuO2 after O2, by 0.70 eV an atom. The model keeps such atoms on top, for another dose to remove, so a real film may be less pure, or that solid. That run has only the shared steps, and may crowd the precursor's own O, N or Si differently, so either result may be false. In the model all sites are alike, and each fragment and top has the best place that was found, so on this face every site can act as the step's edge, and the terraces have no paths of their own. As the precursor lands, a ligand already lets go of much of its hold on the metal, so its binding includes that, and its first barriers aren't those of the whole molecule. Whether a search finds such a form is partly chance, and can make similar precursors' binding differ by over 2 eV. The precursor's carbon has no sink in the model's main runs, so any that stays shuts the face, and limits the growth by assumption. A lack of deposition by the precursor alone, or a window's upper end, is therefore no sign that it's stable. In the other limit, if its carbon can also become graphite with no barrier, which may be too easy, the precursor alone first goes on depositing at 625 °C in rev-vdW-DF2. RuO2 or RuO3 leaves as fast as its vapour pressure in the model allows at 550 to 650 °C in rev-vdW-DF2; 600 to 650 °C in r²SCAN+rVV10; 525 to 650 °C in optB88-vdW; 400 to 575 °C in RPBE. That rate is an upper bound, and the pressure can be several powers of ten off, so any etching, onset or end of growth there is unsure. Up to 400 °C the film is etched as RuO4 in only some functionals (300 to 400 °C in RPBE), so that may be their error.", "rev-vdW-DF2": 423.0, "r²SCAN+rVV10": 448.0, "RPBE": 448.0}, {"member": "Ru(EtCp)(dmpd)", "note": "At 275 °C rev-vdW-DF2 favours solid C after Ru(EtCp)(dmpd), by 1.05 eV an atom; and RuO2 after O2, by 0.70 eV an atom. The model keeps such atoms on top, for another dose to remove, so a real film may be less pure, or that solid. In the model all sites are alike, and each fragment and top has the best place that was found, so on this face every site can act as the step's edge, and the terraces have no paths of their own. As the precursor lands, a ligand already lets go of much of its hold on the metal, so its binding includes that, and its first barriers aren't those of the whole molecule. Whether a search finds such a form is partly chance, and can make similar precursors' binding differ by over 2 eV. The precursor's carbon has no sink in the model's main runs, so any that stays shuts the face, and limits the growth by assumption. A lack of deposition by the precursor alone, or a window's upper end, is therefore no sign that it's stable. In the other limit, if its carbon can also become graphite with no barrier, which may be too easy, the precursor alone first goes on depositing at 275 °C in rev-vdW-DF2. RuO2 or RuO3 leaves as fast as its vapour pressure in the model allows at 550 to 650 °C in rev-vdW-DF2; 600 to 650 °C in r²SCAN+rVV10; 525 to 650 °C in optB88-vdW; 400 to 575 °C in RPBE. That rate is an upper bound, and the pressure can be several powers of ten off, so any etching, onset or end of growth there is unsure. Such swings need the model's uniform layer, and may not be real. Up to 400 °C the film is etched as RuO4 in only some functionals (250 to 400 °C in RPBE), so that may be their error.", "rev-vdW-DF2": 423.0, "r²SCAN+rVV10": 448.0, "optB88-vdW": 448.0, "RPBE": 423.0}, {"member": "Ru(EtCp)2", "note": "None up to 923 K in RPBE. With shared crowding, 573 K. At 300 °C rev-vdW-DF2 favours solid C after Ru(EtCp)2, by 0.49 eV an atom; and RuO2 after O2, by 0.68 eV an atom. The model keeps such atoms on top, for another dose to remove, so a real film may be less pure, or that solid. In the model all sites are alike, and each fragment and top has the best place that was found, so on this face every site can act as the step's edge, and the terraces have no paths of their own. As the precursor lands, a ligand already lets go of much of its hold on the metal, so its binding includes that, and its first barriers aren't those of the whole molecule. Whether a search finds such a form is partly chance, and can make similar precursors' binding differ by over 2 eV. The precursor's carbon has no sink in the model's main runs, so any that stays shuts the face, and limits the growth by assumption. A lack of deposition by the precursor alone, or a window's upper end, is therefore no sign that it's stable. In the other limit, if its carbon can also become graphite with no barrier, which may be too easy, the precursor alone first goes on depositing at 300 °C in rev-vdW-DF2. RuO2 or RuO3 leaves as fast as its vapour pressure in the model allows at 550 to 650 °C in rev-vdW-DF2; 600 to 650 °C in r²SCAN+rVV10; 525 to 650 °C in optB88-vdW; 400 to 575 °C in RPBE. That rate is an upper bound, and the pressure can be several powers of ten off, so any etching, onset or end of growth there is unsure. Up to 400 °C the film is etched as RuO4 in only some functionals (200 to 400 °C in RPBE), so that may be their error.", "rev-vdW-DF2": 448.0, "r²SCAN+rVV10": 473.0, "optB88-vdW": 448.0}, {"member": "Ru(Me-amd)2(CO)2", "note": "Perhaps lower in optB88-vdW. With shared crowding, none. At 250 °C rev-vdW-DF2 favours solid C after Ru(Me-amd)2(CO)2, by 0.62 eV an atom; and RuO2 after O2, by 0.72 eV an atom. The model keeps such atoms on top, for another dose to remove, so a real film may be less pure, or that solid. In the model all sites are alike, and each fragment and top has the best place that was found, so on this face every site can act as the step's edge, and the terraces have no paths of their own. As the precursor lands, a ligand already lets go of much of its hold on the metal, so its binding includes that, and its first barriers aren't those of the whole molecule. Whether a search finds such a form is partly chance, and can make similar precursors' binding differ by over 2 eV. The precursor's carbon has no sink in the model's main runs, so any that stays shuts the face, and limits the growth by assumption. A lack of deposition by the precursor alone, or a window's upper end, is therefore no sign that it's stable. RuO2 or RuO3 leaves as fast as its vapour pressure in the model allows at 550 to 650 °C in rev-vdW-DF2; 600 to 650 °C in r²SCAN+rVV10; 525 to 650 °C in optB88-vdW; 400 to 575 °C in RPBE. That rate is an upper bound, and the pressure can be several powers of ten off, so any etching, onset or end of growth there is unsure. Only thresholds tell the two apart, so it may still rise in step with the dose. Up to 400 °C the film is etched as RuO4 in only some functionals (300 to 400 °C in RPBE), so that may be their error.", "rev-vdW-DF2": 348.0, "r²SCAN+rVV10": 423.0, "RPBE": 373.0}, {"member": "Ru(PhEt)(chd)", "note": "Perhaps lower in r²SCAN+rVV10 and optB88-vdW. With shared crowding, none. The model keeps such atoms on top, for another dose to remove, so a real film may be less pure, or that solid. In the model all sites are alike, and each fragment and top has the best place that was found, so on this face every site can act as the step's edge, and the terraces have no paths of their own. As the precursor lands, a ligand already lets go of much of its hold on the metal, so its binding includes that, and its first barriers aren't those of the whole molecule. Whether a search finds such a form is partly chance, and can make similar precursors' binding differ by over 2 eV. The precursor's carbon has no sink in the model's main runs, so any that stays shuts the face, and limits the growth by assumption. A lack of deposition by the precursor alone, or a window's upper end, is therefore no sign that it's stable. In the other limit, if its carbon can also become graphite with no barrier, which may be too easy, the precursor alone first goes on depositing at 275 °C in rev-vdW-DF2. RuO2 or RuO3 leaves as fast as its vapour pressure in the model allows at 550 to 650 °C in rev-vdW-DF2; 600 to 650 °C in r²SCAN+rVV10; 525 to 650 °C in optB88-vdW; 400 to 575 °C in RPBE. That rate is an upper bound, and the pressure can be several powers of ten off, so any etching, onset or end of growth there is unsure. Only thresholds tell the two apart, so it may still rise in step with the dose. Such swings need the model's uniform layer, and may not be real. Up to 400 °C the film is etched as RuO4 in only some functionals (275 to 400 °C in RPBE), so that may be their error.", "rev-vdW-DF2": 423.0, "RPBE": 348.0}, {"member": "Ru(acac)2(CO)2", "note": "With shared crowding, 523 K. At 300 °C rev-vdW-DF2 favours solid C after Ru(acac)2(CO)2, by 0.53 eV an atom; and RuO2 after O2, by 0.68 eV an atom. The model keeps such atoms on top, for another dose to remove, so a real film may be less pure, or that solid. In the model all sites are alike, and each fragment and top has the best place that was found, so on this face every site can act as the step's edge, and the terraces have no paths of their own. The precursor's carbon has no sink in the model's main runs, so any that stays shuts the face, and limits the growth by assumption. A lack of deposition by the precursor alone, or a window's upper end, is therefore no sign that it's stable. In the other limit, if its carbon can also become graphite with no barrier, which may be too easy, the precursor alone first goes on depositing at 250 °C in rev-vdW-DF2. RuO2 or RuO3 leaves as fast as its vapour pressure in the model allows at 550 to 650 °C in rev-vdW-DF2; 600 to 650 °C in r²SCAN+rVV10; 525 to 650 °C in optB88-vdW; 400 to 575 °C in RPBE. That rate is an upper bound, and the pressure can be several powers of ten off, so any etching, onset or end of growth there is unsure.", "rev-vdW-DF2": 448.0, "r²SCAN+rVV10": 448.0, "optB88-vdW": 448.0, "RPBE": 448.0}, {"member": "Ru(acac)3", "note": "With shared crowding, 523 K. At 275 °C rev-vdW-DF2 favours solid C after Ru(acac)3, by 0.57 eV an atom; and RuO2 after O2, by 0.70 eV an atom. The model keeps such atoms on top, for another dose to remove, so a real film may be less pure, or that solid. In the model all sites are alike, and each fragment and top has the best place that was found, so on this face every site can act as the step's edge, and the terraces have no paths of their own. As the precursor lands, a ligand already lets go of much of its hold on the metal, so its binding includes that, and its first barriers aren't those of the whole molecule. Whether a search finds such a form is partly chance, and can make similar precursors' binding differ by over 2 eV. The precursor's carbon has no sink in the model's main runs, so any that stays shuts the face, and limits the growth by assumption. A lack of deposition by the precursor alone, or a window's upper end, is therefore no sign that it's stable. In the other limit, if its carbon can also become graphite with no barrier, which may be too easy, the precursor alone first goes on depositing at 250 °C in rev-vdW-DF2. RuO2 or RuO3 leaves as fast as its vapour pressure in the model allows at 550 to 650 °C in rev-vdW-DF2; 600 to 650 °C in r²SCAN+rVV10; 525 to 650 °C in optB88-vdW; 400 to 575 °C in RPBE. That rate is an upper bound, and the pressure can be several powers of ten off, so any etching, onset or end of growth there is unsure. Up to 400 °C the film is etched as RuO4 in only some functionals (250 to 400 °C in RPBE), so that may be their error.", "rev-vdW-DF2": 423.0, "r²SCAN+rVV10": 448.0, "optB88-vdW": 448.0, "RPBE": 448.0}, {"member": "Ru(chd)(CO)3", "note": "None up to 923 K in optB88-vdW. Perhaps lower in rev-vdW-DF2, r²SCAN+rVV10 and RPBE. With shared crowding, none. How much of it would form wasn't calculated. At 50 °C rev-vdW-DF2 favours solid C after Ru(chd)(CO)3, by 0.33 eV an atom; and RuO2 after O2, by 0.89 eV an atom. The model keeps such atoms on top, for another dose to remove, so a real film may be less pure, or that solid. In the model all sites are alike, and each fragment and top has the best place that was found, so on this face every site can act as the step's edge, and the terraces have no paths of their own. As the precursor lands, a ligand already lets go of much of its hold on the metal, so its binding includes that, and its first barriers aren't those of the whole molecule. Whether a search finds such a form is partly chance, and can make similar precursors' binding differ by over 2 eV. The precursor's carbon has no sink in the model's main runs, so any that stays shuts the face, and limits the growth by assumption. A lack of deposition by the precursor alone, or a window's upper end, is therefore no sign that it's stable. In the other limit, if its carbon can also become graphite with no barrier, which may be too easy, the precursor alone first goes on depositing at 50 °C in rev-vdW-DF2. RuO2 or RuO3 leaves as fast as its vapour pressure in the model allows at 550 to 650 °C in rev-vdW-DF2; 600 to 650 °C in r²SCAN+rVV10; 525 to 650 °C in optB88-vdW; 400 to 575 °C in RPBE. That rate is an upper bound, and the pressure can be several powers of ten off, so any etching, onset or end of growth there is unsure. Near or below the simulated amounts of O*, DFT's layers rebuild the face or react, so their saturation is unsure, and a real face may go on reacting."}, {"member": "Ru(cymene)(chd)", "note": "Perhaps lower in optB88-vdW. With shared crowding, 648 K. At 275 °C rev-vdW-DF2 favours solid C after Ru(cymene)(chd), by 0.25 eV an atom; and RuO2 after O2, by 0.70 eV an atom; and C after H2, by 0.19 eV an atom. The model keeps such atoms on top, for another dose to remove, so a real film may be less pure, or that solid. That run has only the shared steps, and may crowd the precursor's own O, N or Si differently, so either result may be false. In the model all sites are alike, and each fragment and top has the best place that was found, so on this face every site can act as the step's edge, and the terraces have no paths of their own. As the precursor lands, a ligand already lets go of much of its hold on the metal, so its binding includes that, and its first barriers aren't those of the whole molecule. Whether a search finds such a form is partly chance, and can make similar precursors' binding differ by over 2 eV. The precursor's carbon has no sink in the model's main runs, so any that stays shuts the face, and limits the growth by assumption. A lack of deposition by the precursor alone, or a window's upper end, is therefore no sign that it's stable. RuO2 or RuO3 leaves as fast as its vapour pressure in the model allows at 550 to 650 °C in rev-vdW-DF2; 600 to 650 °C in r²SCAN+rVV10; 525 to 650 °C in optB88-vdW; 400 to 575 °C in RPBE. That rate is an upper bound, and the pressure can be several powers of ten off, so any etching, onset or end of growth there is unsure. Growth counts as self-limited at 350 to 450 °C in rev-vdW-DF2; 375 to 425 °C in optB88-vdW, though it's unlimited at a lower temperature. Only thresholds tell the two apart, so it may still rise in step with the dose. Up to 400 °C the film is etched as RuO4 in only some functionals (400 °C in RPBE), so that may be their error.", "rev-vdW-DF2": 423.0, "r²SCAN+rVV10": 448.0, "RPBE": 373.0}, {"member": "Ru(dmbd)(CO)3", "note": "Perhaps lower in RPBE. With shared crowding, 523 K. At 275 °C rev-vdW-DF2 favours solid C after Ru(dmbd)(CO)3, by 0.85 eV an atom; and RuO2 after O2, by 0.70 eV an atom. The model keeps such atoms on top, for another dose to remove, so a real film may be less pure, or that solid. In the model all sites are alike, and each fragment and top has the best place that was found, so on this face every site can act as the step's edge, and the terraces have no paths of their own. As the precursor lands, a ligand already lets go of much of its hold on the metal, so its binding includes that, and its first barriers aren't those of the whole molecule. Whether a search finds such a form is partly chance, and can make similar precursors' binding differ by over 2 eV. The precursor's carbon has no sink in the model's main runs, so any that stays shuts the face, and limits the growth by assumption. A lack of deposition by the precursor alone, or a window's upper end, is therefore no sign that it's stable. In the other limit, if its carbon can also become graphite with no barrier, which may be too easy, the precursor alone first goes on depositing at 200 °C in rev-vdW-DF2. RuO2 or RuO3 leaves as fast as its vapour pressure in the model allows at 550 to 650 °C in rev-vdW-DF2; 600 to 650 °C in r²SCAN+rVV10; 525 to 650 °C in optB88-vdW; 400 to 575 °C in RPBE. That rate is an upper bound, and the pressure can be several powers of ten off, so any etching, onset or end of growth there is unsure. Such swings need the model's uniform layer, and may not be real. Up to 400 °C the film is etched as RuO4 in only some functionals (275 to 400 °C in RPBE), so that may be their error.", "rev-vdW-DF2": 373.0}, {"member": "Ru(dmpd)2", "note": "Perhaps lower in r²SCAN+rVV10 and optB88-vdW. With shared crowding, 473 K. At 250 °C rev-vdW-DF2 favours solid C after Ru(dmpd)2, by 0.74 eV an atom; and RuO2 after O2, by 0.72 eV an atom. The model keeps such atoms on top, for another dose to remove, so a real film may be less pure, or that solid. In the model all sites are alike, and each fragment and top has the best place that was found, so on this face every site can act as the step's edge, and the terraces have no paths of their own. As the precursor lands, a ligand already lets go of much of its hold on the metal, so its binding includes that, and its first barriers aren't those of the whole molecule. Whether a search finds such a form is partly chance, and can make similar precursors' binding differ by over 2 eV. The precursor's carbon has no sink in the model's main runs, so any that stays shuts the face, and limits the growth by assumption. A lack of deposition by the precursor alone, or a window's upper end, is therefore no sign that it's stable. RuO2 or RuO3 leaves as fast as its vapour pressure in the model allows at 550 to 650 °C in rev-vdW-DF2; 600 to 650 °C in r²SCAN+rVV10; 525 to 650 °C in optB88-vdW; 400 to 575 °C in RPBE. That rate is an upper bound, and the pressure can be several powers of ten off, so any etching, onset or end of growth there is unsure. Up to 400 °C the film is etched as RuO4 in only some functionals (250 to 400 °C in RPBE), so that may be their error.", "rev-vdW-DF2": 373.0}, {"member": "Ru(tmm)(CO)3", "note": "With shared crowding, 523 K. At 275 °C rev-vdW-DF2 favours solid C after Ru(tmm)(CO)3, by 0.93 eV an atom; and RuO2 after O2, by 0.70 eV an atom. The model keeps such atoms on top, for another dose to remove, so a real film may be less pure, or that solid. In the model all sites are alike, and each fragment and top has the best place that was found, so on this face every site can act as the step's edge, and the terraces have no paths of their own. As the precursor lands, a ligand already lets go of much of its hold on the metal, so its binding includes that, and its first barriers aren't those of the whole molecule. Whether a search finds such a form is partly chance, and can make similar precursors' binding differ by over 2 eV. The precursor's carbon has no sink in the model's main runs, so any that stays shuts the face, and limits the growth by assumption. A lack of deposition by the precursor alone, or a window's upper end, is therefore no sign that it's stable. RuO2 or RuO3 leaves as fast as its vapour pressure in the model allows at 550 to 650 °C in rev-vdW-DF2; 600 to 650 °C in r²SCAN+rVV10; 525 to 650 °C in optB88-vdW; 400 to 575 °C in RPBE. That rate is an upper bound, and the pressure can be several powers of ten off, so any etching, onset or end of growth there is unsure. Up to 400 °C the film is etched as RuO4 in only some functionals (275 to 400 °C in RPBE), so that may be their error.", "optB88-vdW": 423.0}, {"member": "RuCp2", "note": "At 300 °C rev-vdW-DF2 favours solid C after RuCp2, by 0.67 eV an atom; and RuO2 after O2, by 0.68 eV an atom. The model keeps such atoms on top, for another dose to remove, so a real film may be less pure, or that solid. In the model all sites are alike, and each fragment and top has the best place that was found, so on this face every site can act as the step's edge, and the terraces have no paths of their own. As the precursor lands, a ligand already lets go of much of its hold on the metal, so its binding includes that, and its first barriers aren't those of the whole molecule. Whether a search finds such a form is partly chance, and can make similar precursors' binding differ by over 2 eV. The precursor's carbon has no sink in the model's main runs, so any that stays shuts the face, and limits the growth by assumption. A lack of deposition by the precursor alone, or a window's upper end, is therefore no sign that it's stable. In the other limit, if its carbon can also become graphite with no barrier, which may be too easy, the precursor alone first goes on depositing at 300 °C in rev-vdW-DF2. RuO2 or RuO3 leaves as fast as its vapour pressure in the model allows at 550 to 650 °C in rev-vdW-DF2; 600 to 650 °C in r²SCAN+rVV10; 525 to 650 °C in optB88-vdW; 400 to 575 °C in RPBE. That rate is an upper bound, and the pressure can be several powers of ten off, so any etching, onset or end of growth there is unsure. Up to 400 °C the film is etched as RuO4 in only some functionals (250 to 400 °C in RPBE), so that may be their error.", "rev-vdW-DF2": 448.0, "r²SCAN+rVV10": 473.0, "optB88-vdW": 448.0, "RPBE": 448.0}]}, {"quantity": "the lowest temperature at which the precursor by itself goes on depositing its metal, or a carbide, nitride, oxide or phosphide of it, in K", "methods_and_checks": ["Our own mean-field simulations of thermal ALD on one face of the film, every 25 °C from 50 to 650 °C, with rate constants from plane-wave DFT: rev-vdW-DF2's structures and vibrations, and each functional's single points. The model has only the film's own surface and buries free carbon only where a quantity says so, so it can miss the decomposition that ends a real window. It assumes that by-products never return, so that an uphill cycle can run, that a dose of Si or B limits itself, and that just one layer of a compound film can react in a cycle, and mixes freely. It also assumes that H and a co-reactant's own species don't crowd the precursor's, though in DFT's layers they do. Many windows rest on that, so a note gives rev-vdW-DF2's value with shared crowding where it differs. Each cycle has its own list of steps, whose choice can change a carbon-bearing precursor's growth hundreds of times, and decide whether there is any. A full layer can jam, since a step's products need their whole size in it, which can give a false lack of growth. Growth can be very sensitive to those sizes: making one residue 7% smaller cut one cycle's a hundredfold, and giving fragments that differ only in H their own sizes, in place of one, moved some onsets by over 200 K, in several functionals alike. Growth counts as the film's where it's near its composition, the precursor doesn't go on depositing with its residues, and no one foreign solid stays favoured, with over one atom a nm² of its foreign elements on the face, through all the doses (in unlimited growth, the precursor's) of the last cycle, or of most of the last ones where they swing. One usually is after some dose, so a real film may be impure. Growth doesn't count as self-limited where a longer dose of the precursor, or of a co-reactant with Al or Zn, was found to raise the deposit steeply, to several layers. All four functionals put every checked deposition from a halide, a carbonyl or RuO4 too far uphill, by about half of its enthalpy's mean size, so a lack of growth, or etching, may be false even where they agree. This model missed our pass mark against published processes (70% of each outcome right, and temperatures within 50 K, better than guessing their median and 75% in order). So did an earlier version, whose cases guided its changes. It ran at its own doses, on flat faces, and is fitted to no case, but wasn't built blind to any. Growth counted, self-limited or not, at any temperature that the paper tried, unless one foreign solid stayed favoured. The figures are rev-vdW-DF2's. Its new cases are too few for a pass. Of 6 processes that grew the metal, it grew it in 3, but all of those are just old cases with one more dose. In 6 that grew an oxide or a nitride, it grew no metal, but nothing else either. For 7 precursors, its temperatures of decomposition were a mean 219 K from the published ones (42% of the absolute temperature; +162 K with its sign), or 120 K (23%; +40 K) if their carbon can become graphite, against 85 K for guessing their median. Many of the published ones are only upper bounds, and one is disputed. On the old cases, which are no test of the changes, it grew the metal in 19 of the 24 that did (RPBE in 4, and rev-vdW-DF2 in 2 if every adsorbate crowds every other), and wrongly in 3 of the 11 that didn't. It was off by 78 K (16%; +58 K) in 18 lowest reported temperatures of growth, against 47 K for guessing, and by 267 K (50%; +255 K) in 8 of decomposition, or 126 K (24%; +37 K) with graphite, against 86 K. Temperatures outside 50 to 650 °C count as those ends, and without graphite 9 of the 15 precursors didn't decompose below 650 °C. Most of the processes that grew the metal burn the ligands of Ru, Rh or Ir, and none confirms the model's growth from a chloride, or of a silicide or an aluminide. The model also missed our pass mark on published processes for Co, Cu, Ni, Pt, W and four nitrides, with no silicide or aluminide among them. They were listed beforehand, but the model was then changed after runs on closely related cycles, and a few weren't calculated. In rev-vdW-DF2 it grew the metal in 13 of 15 that did (7 if every adsorbate crowds every other, and 4 in RPBE), though two of those were only a Cu precursor's own decomposition. The count stayed at 13 until more of nitrogen's steps were added, which made it 14, but that came after these results had been seen, so the gain is no test. It grew the metal in just 2 of 12 more that had been set aside as poorer tests. It grew a conducting nitride in 2 of 10 that did, and only from 450 °C. Of 28 that gave an oxide, another nitride or nothing, it wrongly grew the conductor in 11 (4 with that crowding), and nothing in 14. With O₂ or O₃ as the only co-reactant, all 12 processes of Co, Cu, Ni and W really gave oxides, but it gave the metal in 7. It was off by a mean 122 K (23% of the absolute temperature; +89 K with its sign) in 11 lowest reported temperatures of growth, most of all on the nitrides, against 79 K for guessing their median. In 11 temperatures of decomposition, many only bounds and none on Cu or Ni, it was off by 264 K (51%; +264 K), or 135 K (26%; +84 K) with graphite, against 66 K. Those figures count as 650 °C the 2 that didn't grow below that, and the 7 that didn't decompose (1 with graphite)."], "members": [{"member": "Ru(C2H5)Cp(CO)2", "note": "No temperature can be given in rev-vdW-DF2, r²SCAN+rVV10, optB88-vdW and RPBE. In the model all sites are alike, and each fragment and top has the best place that was found, so on this face every site can act as the step's edge, and the terraces have no paths of their own. As the precursor lands, a ligand already lets go of much of its hold on the metal, so its binding includes that, and its first barriers aren't those of the whole molecule. Whether a search finds such a form is partly chance, and can make similar precursors' binding differ by over 2 eV. The precursor's carbon has no sink in the model's main runs, so any that stays shuts the face, and limits the growth by assumption. A lack of deposition by the precursor alone, or a window's upper end, is therefore no sign that it's stable. In the other limit, if its carbon can also become graphite with no barrier, which may be too easy, the precursor alone first goes on depositing at 300 °C in rev-vdW-DF2."}, {"member": "Ru(C6H6)(chd)", "note": "No temperature can be given in rev-vdW-DF2, r²SCAN+rVV10, optB88-vdW and RPBE. At 250 °C in RPBE the deposit rises in step with the precursor's dose, though the precursor alone deposits almost nothing. That run has only the shared steps, and may crowd the precursor's own O, N or Si differently, so either result may be false. In the model all sites are alike, and each fragment and top has the best place that was found, so on this face every site can act as the step's edge, and the terraces have no paths of their own. As the precursor lands, a ligand already lets go of much of its hold on the metal, so its binding includes that, and its first barriers aren't those of the whole molecule. Whether a search finds such a form is partly chance, and can make similar precursors' binding differ by over 2 eV. The precursor's carbon has no sink in the model's main runs, so any that stays shuts the face, and limits the growth by assumption. A lack of deposition by the precursor alone, or a window's upper end, is therefore no sign that it's stable. In the other limit, if its carbon can also become graphite with no barrier, which may be too easy, the precursor alone first goes on depositing at 300 °C in rev-vdW-DF2."}, {"member": "Ru(CH2CHCHCH2)(PhEt)", "note": "No temperature can be given in rev-vdW-DF2, r²SCAN+rVV10, optB88-vdW and RPBE. That run has only the shared steps, and may crowd the precursor's own O, N or Si differently, so either result may be false. In the model all sites are alike, and each fragment and top has the best place that was found, so on this face every site can act as the step's edge, and the terraces have no paths of their own. As the precursor lands, a ligand already lets go of much of its hold on the metal, so its binding includes that, and its first barriers aren't those of the whole molecule. Whether a search finds such a form is partly chance, and can make similar precursors' binding differ by over 2 eV. The precursor's carbon has no sink in the model's main runs, so any that stays shuts the face, and limits the growth by assumption. A lack of deposition by the precursor alone, or a window's upper end, is therefore no sign that it's stable. In the other limit, if its carbon can also become graphite with no barrier, which may be too easy, the precursor alone first goes on depositing at 625 °C in rev-vdW-DF2."}, {"member": "Ru(EtCp)(dmpd)", "note": "No temperature can be given in rev-vdW-DF2, r²SCAN+rVV10, optB88-vdW and RPBE. In the model all sites are alike, and each fragment and top has the best place that was found, so on this face every site can act as the step's edge, and the terraces have no paths of their own. As the precursor lands, a ligand already lets go of much of its hold on the metal, so its binding includes that, and its first barriers aren't those of the whole molecule. Whether a search finds such a form is partly chance, and can make similar precursors' binding differ by over 2 eV. The precursor's carbon has no sink in the model's main runs, so any that stays shuts the face, and limits the growth by assumption. A lack of deposition by the precursor alone, or a window's upper end, is therefore no sign that it's stable. In the other limit, if its carbon can also become graphite with no barrier, which may be too easy, the precursor alone first goes on depositing at 275 °C in rev-vdW-DF2."}, {"member": "Ru(EtCp)2", "note": "No temperature can be given in rev-vdW-DF2, r²SCAN+rVV10, optB88-vdW and RPBE. In the model all sites are alike, and each fragment and top has the best place that was found, so on this face every site can act as the step's edge, and the terraces have no paths of their own. As the precursor lands, a ligand already lets go of much of its hold on the metal, so its binding includes that, and its first barriers aren't those of the whole molecule. Whether a search finds such a form is partly chance, and can make similar precursors' binding differ by over 2 eV. The precursor's carbon has no sink in the model's main runs, so any that stays shuts the face, and limits the growth by assumption. A lack of deposition by the precursor alone, or a window's upper end, is therefore no sign that it's stable. In the other limit, if its carbon can also become graphite with no barrier, which may be too easy, the precursor alone first goes on depositing at 300 °C in rev-vdW-DF2."}, {"member": "Ru(Me-amd)2(CO)2", "note": "No temperature can be given in rev-vdW-DF2, r²SCAN+rVV10 and optB88-vdW. With shared crowding, 348 K. In the model all sites are alike, and each fragment and top has the best place that was found, so on this face every site can act as the step's edge, and the terraces have no paths of their own. As the precursor lands, a ligand already lets go of much of its hold on the metal, so its binding includes that, and its first barriers aren't those of the whole molecule. Whether a search finds such a form is partly chance, and can make similar precursors' binding differ by over 2 eV. The precursor's carbon has no sink in the model's main runs, so any that stays shuts the face, and limits the growth by assumption. A lack of deposition by the precursor alone, or a window's upper end, is therefore no sign that it's stable."}, {"member": "Ru(PhEt)(chd)", "note": "No temperature can be given in rev-vdW-DF2. In the model all sites are alike, and each fragment and top has the best place that was found, so on this face every site can act as the step's edge, and the terraces have no paths of their own. As the precursor lands, a ligand already lets go of much of its hold on the metal, so its binding includes that, and its first barriers aren't those of the whole molecule. Whether a search finds such a form is partly chance, and can make similar precursors' binding differ by over 2 eV. The precursor's carbon has no sink in the model's main runs, so any that stays shuts the face, and limits the growth by assumption. A lack of deposition by the precursor alone, or a window's upper end, is therefore no sign that it's stable. In the other limit, if its carbon can also become graphite with no barrier, which may be too easy, the precursor alone first goes on depositing at 275 °C in rev-vdW-DF2.", "optB88-vdW": 423.0, "RPBE": 473.0}, {"member": "Ru(acac)2(CO)2", "note": "No temperature can be given in rev-vdW-DF2, r²SCAN+rVV10, optB88-vdW and RPBE. In the model all sites are alike, and each fragment and top has the best place that was found, so on this face every site can act as the step's edge, and the terraces have no paths of their own. The precursor's carbon has no sink in the model's main runs, so any that stays shuts the face, and limits the growth by assumption. A lack of deposition by the precursor alone, or a window's upper end, is therefore no sign that it's stable. In the other limit, if its carbon can also become graphite with no barrier, which may be too easy, the precursor alone first goes on depositing at 250 °C in rev-vdW-DF2."}, {"member": "Ru(acac)3", "note": "No temperature can be given in rev-vdW-DF2, r²SCAN+rVV10, optB88-vdW and RPBE. In the model all sites are alike, and each fragment and top has the best place that was found, so on this face every site can act as the step's edge, and the terraces have no paths of their own. As the precursor lands, a ligand already lets go of much of its hold on the metal, so its binding includes that, and its first barriers aren't those of the whole molecule. Whether a search finds such a form is partly chance, and can make similar precursors' binding differ by over 2 eV. The precursor's carbon has no sink in the model's main runs, so any that stays shuts the face, and limits the growth by assumption. A lack of deposition by the precursor alone, or a window's upper end, is therefore no sign that it's stable. In the other limit, if its carbon can also become graphite with no barrier, which may be too easy, the precursor alone first goes on depositing at 250 °C in rev-vdW-DF2."}, {"member": "Ru(chd)(CO)3", "note": "Perhaps lower in rev-vdW-DF2, optB88-vdW and RPBE. In the model all sites are alike, and each fragment and top has the best place that was found, so on this face every site can act as the step's edge, and the terraces have no paths of their own. As the precursor lands, a ligand already lets go of much of its hold on the metal, so its binding includes that, and its first barriers aren't those of the whole molecule. Whether a search finds such a form is partly chance, and can make similar precursors' binding differ by over 2 eV. The precursor's carbon has no sink in the model's main runs, so any that stays shuts the face, and limits the growth by assumption. A lack of deposition by the precursor alone, or a window's upper end, is therefore no sign that it's stable. In the other limit, if its carbon can also become graphite with no barrier, which may be too easy, the precursor alone first goes on depositing at 50 °C in rev-vdW-DF2. Near or below the simulated amounts of O*, DFT's layers rebuild the face or react, so their saturation is unsure, and a real face may go on reacting.", "r²SCAN+rVV10": 348.0}, {"member": "Ru(cymene)(chd)", "note": "No temperature can be given in rev-vdW-DF2 and r²SCAN+rVV10. With shared crowding, 423 K. That run has only the shared steps, and may crowd the precursor's own O, N or Si differently, so either result may be false. In the model all sites are alike, and each fragment and top has the best place that was found, so on this face every site can act as the step's edge, and the terraces have no paths of their own. As the precursor lands, a ligand already lets go of much of its hold on the metal, so its binding includes that, and its first barriers aren't those of the whole molecule. Whether a search finds such a form is partly chance, and can make similar precursors' binding differ by over 2 eV. The precursor's carbon has no sink in the model's main runs, so any that stays shuts the face, and limits the growth by assumption. A lack of deposition by the precursor alone, or a window's upper end, is therefore no sign that it's stable.", "optB88-vdW": 448.0}, {"member": "Ru(dmbd)(CO)3", "note": "No temperature can be given in rev-vdW-DF2, r²SCAN+rVV10, optB88-vdW and RPBE. In the model all sites are alike, and each fragment and top has the best place that was found, so on this face every site can act as the step's edge, and the terraces have no paths of their own. As the precursor lands, a ligand already lets go of much of its hold on the metal, so its binding includes that, and its first barriers aren't those of the whole molecule. Whether a search finds such a form is partly chance, and can make similar precursors' binding differ by over 2 eV. The precursor's carbon has no sink in the model's main runs, so any that stays shuts the face, and limits the growth by assumption. A lack of deposition by the precursor alone, or a window's upper end, is therefore no sign that it's stable. In the other limit, if its carbon can also become graphite with no barrier, which may be too easy, the precursor alone first goes on depositing at 200 °C in rev-vdW-DF2."}, {"member": "Ru(dmpd)2", "note": "No temperature can be given in rev-vdW-DF2, r²SCAN+rVV10, optB88-vdW and RPBE. In the model all sites are alike, and each fragment and top has the best place that was found, so on this face every site can act as the step's edge, and the terraces have no paths of their own. As the precursor lands, a ligand already lets go of much of its hold on the metal, so its binding includes that, and its first barriers aren't those of the whole molecule. Whether a search finds such a form is partly chance, and can make similar precursors' binding differ by over 2 eV. The precursor's carbon has no sink in the model's main runs, so any that stays shuts the face, and limits the growth by assumption. A lack of deposition by the precursor alone, or a window's upper end, is therefore no sign that it's stable."}, {"member": "Ru(tmm)(CO)3", "note": "No temperature can be given in rev-vdW-DF2, r²SCAN+rVV10, optB88-vdW and RPBE. In the model all sites are alike, and each fragment and top has the best place that was found, so on this face every site can act as the step's edge, and the terraces have no paths of their own. As the precursor lands, a ligand already lets go of much of its hold on the metal, so its binding includes that, and its first barriers aren't those of the whole molecule. Whether a search finds such a form is partly chance, and can make similar precursors' binding differ by over 2 eV. The precursor's carbon has no sink in the model's main runs, so any that stays shuts the face, and limits the growth by assumption. A lack of deposition by the precursor alone, or a window's upper end, is therefore no sign that it's stable."}, {"member": "RuCp2", "note": "No temperature can be given in rev-vdW-DF2, r²SCAN+rVV10, optB88-vdW and RPBE. In the model all sites are alike, and each fragment and top has the best place that was found, so on this face every site can act as the step's edge, and the terraces have no paths of their own. As the precursor lands, a ligand already lets go of much of its hold on the metal, so its binding includes that, and its first barriers aren't those of the whole molecule. Whether a search finds such a form is partly chance, and can make similar precursors' binding differ by over 2 eV. The precursor's carbon has no sink in the model's main runs, so any that stays shuts the face, and limits the growth by assumption. A lack of deposition by the precursor alone, or a window's upper end, is therefore no sign that it's stable. In the other limit, if its carbon can also become graphite with no barrier, which may be too easy, the precursor alone first goes on depositing at 300 °C in rev-vdW-DF2."}]}, {"quantity": "the lowest temperature at which one dose of the precursor by itself leaves a C atom a nm² in broken ligands, in K", "methods_and_checks": ["Our own mean-field simulations of thermal ALD on one face of the film, every 25 °C from 50 to 650 °C, with rate constants from plane-wave DFT: rev-vdW-DF2's structures and vibrations, and each functional's single points. The model has only the film's own surface and buries free carbon only where a quantity says so, so it can miss the decomposition that ends a real window. It assumes that by-products never return, so that an uphill cycle can run, that a dose of Si or B limits itself, and that just one layer of a compound film can react in a cycle, and mixes freely. It also assumes that H and a co-reactant's own species don't crowd the precursor's, though in DFT's layers they do. Many windows rest on that, so a note gives rev-vdW-DF2's value with shared crowding where it differs. Each cycle has its own list of steps, whose choice can change a carbon-bearing precursor's growth hundreds of times, and decide whether there is any. A full layer can jam, since a step's products need their whole size in it, which can give a false lack of growth. Growth can be very sensitive to those sizes: making one residue 7% smaller cut one cycle's a hundredfold, and giving fragments that differ only in H their own sizes, in place of one, moved some onsets by over 200 K, in several functionals alike. Growth counts as the film's where it's near its composition, the precursor doesn't go on depositing with its residues, and no one foreign solid stays favoured, with over one atom a nm² of its foreign elements on the face, through all the doses (in unlimited growth, the precursor's) of the last cycle, or of most of the last ones where they swing. One usually is after some dose, so a real film may be impure. Growth doesn't count as self-limited where a longer dose of the precursor, or of a co-reactant with Al or Zn, was found to raise the deposit steeply, to several layers. All four functionals put every checked deposition from a halide, a carbonyl or RuO4 too far uphill, by about half of its enthalpy's mean size, so a lack of growth, or etching, may be false even where they agree. This model missed our pass mark against published processes (70% of each outcome right, and temperatures within 50 K, better than guessing their median and 75% in order). So did an earlier version, whose cases guided its changes. It ran at its own doses, on flat faces, and is fitted to no case, but wasn't built blind to any. Growth counted, self-limited or not, at any temperature that the paper tried, unless one foreign solid stayed favoured. The figures are rev-vdW-DF2's. Its new cases are too few for a pass. Of 6 processes that grew the metal, it grew it in 3, but all of those are just old cases with one more dose. In 6 that grew an oxide or a nitride, it grew no metal, but nothing else either. For 7 precursors, its temperatures of decomposition were a mean 219 K from the published ones (42% of the absolute temperature; +162 K with its sign), or 120 K (23%; +40 K) if their carbon can become graphite, against 85 K for guessing their median. Many of the published ones are only upper bounds, and one is disputed. On the old cases, which are no test of the changes, it grew the metal in 19 of the 24 that did (RPBE in 4, and rev-vdW-DF2 in 2 if every adsorbate crowds every other), and wrongly in 3 of the 11 that didn't. It was off by 78 K (16%; +58 K) in 18 lowest reported temperatures of growth, against 47 K for guessing, and by 267 K (50%; +255 K) in 8 of decomposition, or 126 K (24%; +37 K) with graphite, against 86 K. Temperatures outside 50 to 650 °C count as those ends, and without graphite 9 of the 15 precursors didn't decompose below 650 °C. Most of the processes that grew the metal burn the ligands of Ru, Rh or Ir, and none confirms the model's growth from a chloride, or of a silicide or an aluminide. The model also missed our pass mark on published processes for Co, Cu, Ni, Pt, W and four nitrides, with no silicide or aluminide among them. They were listed beforehand, but the model was then changed after runs on closely related cycles, and a few weren't calculated. In rev-vdW-DF2 it grew the metal in 13 of 15 that did (7 if every adsorbate crowds every other, and 4 in RPBE), though two of those were only a Cu precursor's own decomposition. The count stayed at 13 until more of nitrogen's steps were added, which made it 14, but that came after these results had been seen, so the gain is no test. It grew the metal in just 2 of 12 more that had been set aside as poorer tests. It grew a conducting nitride in 2 of 10 that did, and only from 450 °C. Of 28 that gave an oxide, another nitride or nothing, it wrongly grew the conductor in 11 (4 with that crowding), and nothing in 14. With O₂ or O₃ as the only co-reactant, all 12 processes of Co, Cu, Ni and W really gave oxides, but it gave the metal in 7. It was off by a mean 122 K (23% of the absolute temperature; +89 K with its sign) in 11 lowest reported temperatures of growth, most of all on the nitrides, against 79 K for guessing their median. In 11 temperatures of decomposition, many only bounds and none on Cu or Ni, it was off by 264 K (51%; +264 K), or 135 K (26%; +84 K) with graphite, against 66 K. Those figures count as 650 °C the 2 that didn't grow below that, and the 7 that didn't decompose (1 with graphite)."], "members": [{"member": "Ru(C2H5)Cp(CO)2", "note": "Perhaps lower in rev-vdW-DF2, r²SCAN+rVV10, optB88-vdW and RPBE. With shared crowding, 348 K. In the model all sites are alike, and each fragment and top has the best place that was found, so on this face every site can act as the step's edge, and the terraces have no paths of their own. As the precursor lands, a ligand already lets go of much of its hold on the metal, so its binding includes that, and its first barriers aren't those of the whole molecule. Whether a search finds such a form is partly chance, and can make similar precursors' binding differ by over 2 eV. The precursor's carbon has no sink in the model's main runs, so any that stays shuts the face, and limits the growth by assumption. A lack of deposition by the precursor alone, or a window's upper end, is therefore no sign that it's stable. In the other limit, if its carbon can also become graphite with no barrier, which may be too easy, the precursor alone first goes on depositing at 300 °C in rev-vdW-DF2."}, {"member": "Ru(C6H6)(chd)", "note": "Perhaps lower in rev-vdW-DF2, r²SCAN+rVV10 and optB88-vdW. At 250 °C in RPBE the deposit rises in step with the precursor's dose, though the precursor alone deposits almost nothing. That run has only the shared steps, and may crowd the precursor's own O, N or Si differently, so either result may be false. In the model all sites are alike, and each fragment and top has the best place that was found, so on this face every site can act as the step's edge, and the terraces have no paths of their own. As the precursor lands, a ligand already lets go of much of its hold on the metal, so its binding includes that, and its first barriers aren't those of the whole molecule. Whether a search finds such a form is partly chance, and can make similar precursors' binding differ by over 2 eV. The precursor's carbon has no sink in the model's main runs, so any that stays shuts the face, and limits the growth by assumption. A lack of deposition by the precursor alone, or a window's upper end, is therefore no sign that it's stable. In the other limit, if its carbon can also become graphite with no barrier, which may be too easy, the precursor alone first goes on depositing at 300 °C in rev-vdW-DF2.", "RPBE": 373.0}, {"member": "Ru(CH2CHCHCH2)(PhEt)", "note": "Perhaps lower in rev-vdW-DF2, r²SCAN+rVV10, optB88-vdW and RPBE. That run has only the shared steps, and may crowd the precursor's own O, N or Si differently, so either result may be false. In the model all sites are alike, and each fragment and top has the best place that was found, so on this face every site can act as the step's edge, and the terraces have no paths of their own. As the precursor lands, a ligand already lets go of much of its hold on the metal, so its binding includes that, and its first barriers aren't those of the whole molecule. Whether a search finds such a form is partly chance, and can make similar precursors' binding differ by over 2 eV. The precursor's carbon has no sink in the model's main runs, so any that stays shuts the face, and limits the growth by assumption. A lack of deposition by the precursor alone, or a window's upper end, is therefore no sign that it's stable. In the other limit, if its carbon can also become graphite with no barrier, which may be too easy, the precursor alone first goes on depositing at 625 °C in rev-vdW-DF2."}, {"member": "Ru(EtCp)(dmpd)", "note": "Perhaps lower in rev-vdW-DF2, r²SCAN+rVV10, optB88-vdW and RPBE. In the model all sites are alike, and each fragment and top has the best place that was found, so on this face every site can act as the step's edge, and the terraces have no paths of their own. As the precursor lands, a ligand already lets go of much of its hold on the metal, so its binding includes that, and its first barriers aren't those of the whole molecule. Whether a search finds such a form is partly chance, and can make similar precursors' binding differ by over 2 eV. The precursor's carbon has no sink in the model's main runs, so any that stays shuts the face, and limits the growth by assumption. A lack of deposition by the precursor alone, or a window's upper end, is therefore no sign that it's stable. In the other limit, if its carbon can also become graphite with no barrier, which may be too easy, the precursor alone first goes on depositing at 275 °C in rev-vdW-DF2."}, {"member": "Ru(EtCp)2", "note": "Perhaps lower in rev-vdW-DF2, r²SCAN+rVV10 and optB88-vdW. In the model all sites are alike, and each fragment and top has the best place that was found, so on this face every site can act as the step's edge, and the terraces have no paths of their own. As the precursor lands, a ligand already lets go of much of its hold on the metal, so its binding includes that, and its first barriers aren't those of the whole molecule. Whether a search finds such a form is partly chance, and can make similar precursors' binding differ by over 2 eV. The precursor's carbon has no sink in the model's main runs, so any that stays shuts the face, and limits the growth by assumption. A lack of deposition by the precursor alone, or a window's upper end, is therefore no sign that it's stable. In the other limit, if its carbon can also become graphite with no barrier, which may be too easy, the precursor alone first goes on depositing at 300 °C in rev-vdW-DF2."}, {"member": "Ru(Me-amd)2(CO)2", "note": "Perhaps lower in rev-vdW-DF2, r²SCAN+rVV10, optB88-vdW and RPBE. In the model all sites are alike, and each fragment and top has the best place that was found, so on this face every site can act as the step's edge, and the terraces have no paths of their own. As the precursor lands, a ligand already lets go of much of its hold on the metal, so its binding includes that, and its first barriers aren't those of the whole molecule. Whether a search finds such a form is partly chance, and can make similar precursors' binding differ by over 2 eV. The precursor's carbon has no sink in the model's main runs, so any that stays shuts the face, and limits the growth by assumption. A lack of deposition by the precursor alone, or a window's upper end, is therefore no sign that it's stable."}, {"member": "Ru(PhEt)(chd)", "note": "Perhaps lower in rev-vdW-DF2, r²SCAN+rVV10, optB88-vdW and RPBE. In the model all sites are alike, and each fragment and top has the best place that was found, so on this face every site can act as the step's edge, and the terraces have no paths of their own. As the precursor lands, a ligand already lets go of much of its hold on the metal, so its binding includes that, and its first barriers aren't those of the whole molecule. Whether a search finds such a form is partly chance, and can make similar precursors' binding differ by over 2 eV. The precursor's carbon has no sink in the model's main runs, so any that stays shuts the face, and limits the growth by assumption. A lack of deposition by the precursor alone, or a window's upper end, is therefore no sign that it's stable. In the other limit, if its carbon can also become graphite with no barrier, which may be too easy, the precursor alone first goes on depositing at 275 °C in rev-vdW-DF2."}, {"member": "Ru(acac)2(CO)2", "note": "Perhaps lower in rev-vdW-DF2, r²SCAN+rVV10, optB88-vdW and RPBE. In the model all sites are alike, and each fragment and top has the best place that was found, so on this face every site can act as the step's edge, and the terraces have no paths of their own. The precursor's carbon has no sink in the model's main runs, so any that stays shuts the face, and limits the growth by assumption. A lack of deposition by the precursor alone, or a window's upper end, is therefore no sign that it's stable. In the other limit, if its carbon can also become graphite with no barrier, which may be too easy, the precursor alone first goes on depositing at 250 °C in rev-vdW-DF2."}, {"member": "Ru(acac)3", "note": "Perhaps lower in rev-vdW-DF2, r²SCAN+rVV10, optB88-vdW and RPBE. In the model all sites are alike, and each fragment and top has the best place that was found, so on this face every site can act as the step's edge, and the terraces have no paths of their own. As the precursor lands, a ligand already lets go of much of its hold on the metal, so its binding includes that, and its first barriers aren't those of the whole molecule. Whether a search finds such a form is partly chance, and can make similar precursors' binding differ by over 2 eV. The precursor's carbon has no sink in the model's main runs, so any that stays shuts the face, and limits the growth by assumption. A lack of deposition by the precursor alone, or a window's upper end, is therefore no sign that it's stable. In the other limit, if its carbon can also become graphite with no barrier, which may be too easy, the precursor alone first goes on depositing at 250 °C in rev-vdW-DF2."}, {"member": "Ru(chd)(CO)3", "note": "In the model all sites are alike, and each fragment and top has the best place that was found, so on this face every site can act as the step's edge, and the terraces have no paths of their own. As the precursor lands, a ligand already lets go of much of its hold on the metal, so its binding includes that, and its first barriers aren't those of the whole molecule. Whether a search finds such a form is partly chance, and can make similar precursors' binding differ by over 2 eV. The precursor's carbon has no sink in the model's main runs, so any that stays shuts the face, and limits the growth by assumption. A lack of deposition by the precursor alone, or a window's upper end, is therefore no sign that it's stable. In the other limit, if its carbon can also become graphite with no barrier, which may be too easy, the precursor alone first goes on depositing at 50 °C in rev-vdW-DF2. Near or below the simulated amounts of O*, DFT's layers rebuild the face or react, so their saturation is unsure, and a real face may go on reacting.", "rev-vdW-DF2": 348.0, "optB88-vdW": 373.0}, {"member": "Ru(cymene)(chd)", "note": "Perhaps lower in rev-vdW-DF2, r²SCAN+rVV10, optB88-vdW and RPBE. That run has only the shared steps, and may crowd the precursor's own O, N or Si differently, so either result may be false. In the model all sites are alike, and each fragment and top has the best place that was found, so on this face every site can act as the step's edge, and the terraces have no paths of their own. As the precursor lands, a ligand already lets go of much of its hold on the metal, so its binding includes that, and its first barriers aren't those of the whole molecule. Whether a search finds such a form is partly chance, and can make similar precursors' binding differ by over 2 eV. The precursor's carbon has no sink in the model's main runs, so any that stays shuts the face, and limits the growth by assumption. A lack of deposition by the precursor alone, or a window's upper end, is therefore no sign that it's stable."}, {"member": "Ru(dmbd)(CO)3", "note": "Perhaps lower in rev-vdW-DF2, r²SCAN+rVV10, optB88-vdW and RPBE. In the model all sites are alike, and each fragment and top has the best place that was found, so on this face every site can act as the step's edge, and the terraces have no paths of their own. As the precursor lands, a ligand already lets go of much of its hold on the metal, so its binding includes that, and its first barriers aren't those of the whole molecule. Whether a search finds such a form is partly chance, and can make similar precursors' binding differ by over 2 eV. The precursor's carbon has no sink in the model's main runs, so any that stays shuts the face, and limits the growth by assumption. A lack of deposition by the precursor alone, or a window's upper end, is therefore no sign that it's stable. In the other limit, if its carbon can also become graphite with no barrier, which may be too easy, the precursor alone first goes on depositing at 200 °C in rev-vdW-DF2."}, {"member": "Ru(dmpd)2", "note": "Perhaps lower in rev-vdW-DF2, r²SCAN+rVV10, optB88-vdW and RPBE. In the model all sites are alike, and each fragment and top has the best place that was found, so on this face every site can act as the step's edge, and the terraces have no paths of their own. As the precursor lands, a ligand already lets go of much of its hold on the metal, so its binding includes that, and its first barriers aren't those of the whole molecule. Whether a search finds such a form is partly chance, and can make similar precursors' binding differ by over 2 eV. The precursor's carbon has no sink in the model's main runs, so any that stays shuts the face, and limits the growth by assumption. A lack of deposition by the precursor alone, or a window's upper end, is therefore no sign that it's stable."}, {"member": "Ru(tmm)(CO)3", "note": "Perhaps lower in rev-vdW-DF2, r²SCAN+rVV10, optB88-vdW and RPBE. In the model all sites are alike, and each fragment and top has the best place that was found, so on this face every site can act as the step's edge, and the terraces have no paths of their own. As the precursor lands, a ligand already lets go of much of its hold on the metal, so its binding includes that, and its first barriers aren't those of the whole molecule. Whether a search finds such a form is partly chance, and can make similar precursors' binding differ by over 2 eV. The precursor's carbon has no sink in the model's main runs, so any that stays shuts the face, and limits the growth by assumption. A lack of deposition by the precursor alone, or a window's upper end, is therefore no sign that it's stable."}, {"member": "RuCp2", "note": "Perhaps lower in rev-vdW-DF2, r²SCAN+rVV10, optB88-vdW and RPBE. In the model all sites are alike, and each fragment and top has the best place that was found, so on this face every site can act as the step's edge, and the terraces have no paths of their own. As the precursor lands, a ligand already lets go of much of its hold on the metal, so its binding includes that, and its first barriers aren't those of the whole molecule. Whether a search finds such a form is partly chance, and can make similar precursors' binding differ by over 2 eV. The precursor's carbon has no sink in the model's main runs, so any that stays shuts the face, and limits the growth by assumption. A lack of deposition by the precursor alone, or a window's upper end, is therefore no sign that it's stable. In the other limit, if its carbon can also become graphite with no barrier, which may be too easy, the precursor alone first goes on depositing at 300 °C in rev-vdW-DF2."}]}, {"quantity": "the lowest temperature at which the precursor by itself goes on depositing if its carbon can also become graphite with no barrier, in K", "methods_and_checks": ["Our own mean-field simulations of thermal ALD on one face of the film, every 25 °C from 50 to 650 °C, with rate constants from plane-wave DFT: rev-vdW-DF2's structures and vibrations, and each functional's single points. The model has only the film's own surface and buries free carbon only where a quantity says so, so it can miss the decomposition that ends a real window. It assumes that by-products never return, so that an uphill cycle can run, that a dose of Si or B limits itself, and that just one layer of a compound film can react in a cycle, and mixes freely. It also assumes that H and a co-reactant's own species don't crowd the precursor's, though in DFT's layers they do. Many windows rest on that, so a note gives rev-vdW-DF2's value with shared crowding where it differs. Each cycle has its own list of steps, whose choice can change a carbon-bearing precursor's growth hundreds of times, and decide whether there is any. A full layer can jam, since a step's products need their whole size in it, which can give a false lack of growth. Growth can be very sensitive to those sizes: making one residue 7% smaller cut one cycle's a hundredfold, and giving fragments that differ only in H their own sizes, in place of one, moved some onsets by over 200 K, in several functionals alike. Growth counts as the film's where it's near its composition, the precursor doesn't go on depositing with its residues, and no one foreign solid stays favoured, with over one atom a nm² of its foreign elements on the face, through all the doses (in unlimited growth, the precursor's) of the last cycle, or of most of the last ones where they swing. One usually is after some dose, so a real film may be impure. Growth doesn't count as self-limited where a longer dose of the precursor, or of a co-reactant with Al or Zn, was found to raise the deposit steeply, to several layers. All four functionals put every checked deposition from a halide, a carbonyl or RuO4 too far uphill, by about half of its enthalpy's mean size, so a lack of growth, or etching, may be false even where they agree. This model missed our pass mark against published processes (70% of each outcome right, and temperatures within 50 K, better than guessing their median and 75% in order). So did an earlier version, whose cases guided its changes. It ran at its own doses, on flat faces, and is fitted to no case, but wasn't built blind to any. Growth counted, self-limited or not, at any temperature that the paper tried, unless one foreign solid stayed favoured. The figures are rev-vdW-DF2's. Its new cases are too few for a pass. Of 6 processes that grew the metal, it grew it in 3, but all of those are just old cases with one more dose. In 6 that grew an oxide or a nitride, it grew no metal, but nothing else either. For 7 precursors, its temperatures of decomposition were a mean 219 K from the published ones (42% of the absolute temperature; +162 K with its sign), or 120 K (23%; +40 K) if their carbon can become graphite, against 85 K for guessing their median. Many of the published ones are only upper bounds, and one is disputed. On the old cases, which are no test of the changes, it grew the metal in 19 of the 24 that did (RPBE in 4, and rev-vdW-DF2 in 2 if every adsorbate crowds every other), and wrongly in 3 of the 11 that didn't. It was off by 78 K (16%; +58 K) in 18 lowest reported temperatures of growth, against 47 K for guessing, and by 267 K (50%; +255 K) in 8 of decomposition, or 126 K (24%; +37 K) with graphite, against 86 K. Temperatures outside 50 to 650 °C count as those ends, and without graphite 9 of the 15 precursors didn't decompose below 650 °C. Most of the processes that grew the metal burn the ligands of Ru, Rh or Ir, and none confirms the model's growth from a chloride, or of a silicide or an aluminide. The model also missed our pass mark on published processes for Co, Cu, Ni, Pt, W and four nitrides, with no silicide or aluminide among them. They were listed beforehand, but the model was then changed after runs on closely related cycles, and a few weren't calculated. In rev-vdW-DF2 it grew the metal in 13 of 15 that did (7 if every adsorbate crowds every other, and 4 in RPBE), though two of those were only a Cu precursor's own decomposition. The count stayed at 13 until more of nitrogen's steps were added, which made it 14, but that came after these results had been seen, so the gain is no test. It grew the metal in just 2 of 12 more that had been set aside as poorer tests. It grew a conducting nitride in 2 of 10 that did, and only from 450 °C. Of 28 that gave an oxide, another nitride or nothing, it wrongly grew the conductor in 11 (4 with that crowding), and nothing in 14. With O₂ or O₃ as the only co-reactant, all 12 processes of Co, Cu, Ni and W really gave oxides, but it gave the metal in 7. It was off by a mean 122 K (23% of the absolute temperature; +89 K with its sign) in 11 lowest reported temperatures of growth, most of all on the nitrides, against 79 K for guessing their median. In 11 temperatures of decomposition, many only bounds and none on Cu or Ni, it was off by 264 K (51%; +264 K), or 135 K (26%; +84 K) with graphite, against 66 K. Those figures count as 650 °C the 2 that didn't grow below that, and the 7 that didn't decompose (1 with graphite)."], "members": [{"member": "Ru(C2H5)Cp(CO)2", "note": "In the model all sites are alike, and each fragment and top has the best place that was found, so on this face every site can act as the step's edge, and the terraces have no paths of their own. As the precursor lands, a ligand already lets go of much of its hold on the metal, so its binding includes that, and its first barriers aren't those of the whole molecule. Whether a search finds such a form is partly chance, and can make similar precursors' binding differ by over 2 eV. The precursor's carbon has no sink in the model's main runs, so any that stays shuts the face, and limits the growth by assumption. A lack of deposition by the precursor alone, or a window's upper end, is therefore no sign that it's stable. In the other limit, if its carbon can also become graphite with no barrier, which may be too easy, the precursor alone first goes on depositing at 300 °C in rev-vdW-DF2.", "rev-vdW-DF2": 573.0, "r²SCAN+rVV10": 623.0, "optB88-vdW": 573.0}, {"member": "Ru(C6H6)(chd)", "note": "At 250 °C in RPBE the deposit rises in step with the precursor's dose, though the precursor alone deposits almost nothing. That run has only the shared steps, and may crowd the precursor's own O, N or Si differently, so either result may be false. In the model all sites are alike, and each fragment and top has the best place that was found, so on this face every site can act as the step's edge, and the terraces have no paths of their own. As the precursor lands, a ligand already lets go of much of its hold on the metal, so its binding includes that, and its first barriers aren't those of the whole molecule. Whether a search finds such a form is partly chance, and can make similar precursors' binding differ by over 2 eV. The precursor's carbon has no sink in the model's main runs, so any that stays shuts the face, and limits the growth by assumption. A lack of deposition by the precursor alone, or a window's upper end, is therefore no sign that it's stable. In the other limit, if its carbon can also become graphite with no barrier, which may be too easy, the precursor alone first goes on depositing at 300 °C in rev-vdW-DF2.", "rev-vdW-DF2": 573.0, "r²SCAN+rVV10": 623.0, "optB88-vdW": 573.0, "RPBE": 498.0}, {"member": "Ru(CH2CHCHCH2)(PhEt)", "note": "No temperature can be given in r²SCAN+rVV10. With shared crowding, 423 K. That run has only the shared steps, and may crowd the precursor's own O, N or Si differently, so either result may be false. In the model all sites are alike, and each fragment and top has the best place that was found, so on this face every site can act as the step's edge, and the terraces have no paths of their own. As the precursor lands, a ligand already lets go of much of its hold on the metal, so its binding includes that, and its first barriers aren't those of the whole molecule. Whether a search finds such a form is partly chance, and can make similar precursors' binding differ by over 2 eV. The precursor's carbon has no sink in the model's main runs, so any that stays shuts the face, and limits the growth by assumption. A lack of deposition by the precursor alone, or a window's upper end, is therefore no sign that it's stable. In the other limit, if its carbon can also become graphite with no barrier, which may be too easy, the precursor alone first goes on depositing at 625 °C in rev-vdW-DF2.", "rev-vdW-DF2": 898.0, "optB88-vdW": 473.0, "RPBE": 473.0}, {"member": "Ru(EtCp)(dmpd)", "note": "In the model all sites are alike, and each fragment and top has the best place that was found, so on this face every site can act as the step's edge, and the terraces have no paths of their own. As the precursor lands, a ligand already lets go of much of its hold on the metal, so its binding includes that, and its first barriers aren't those of the whole molecule. Whether a search finds such a form is partly chance, and can make similar precursors' binding differ by over 2 eV. The precursor's carbon has no sink in the model's main runs, so any that stays shuts the face, and limits the growth by assumption. A lack of deposition by the precursor alone, or a window's upper end, is therefore no sign that it's stable. In the other limit, if its carbon can also become graphite with no barrier, which may be too easy, the precursor alone first goes on depositing at 275 °C in rev-vdW-DF2.", "r²SCAN+rVV10": 598.0, "optB88-vdW": 573.0}, {"member": "Ru(EtCp)2", "note": "In the model all sites are alike, and each fragment and top has the best place that was found, so on this face every site can act as the step's edge, and the terraces have no paths of their own. As the precursor lands, a ligand already lets go of much of its hold on the metal, so its binding includes that, and its first barriers aren't those of the whole molecule. Whether a search finds such a form is partly chance, and can make similar precursors' binding differ by over 2 eV. The precursor's carbon has no sink in the model's main runs, so any that stays shuts the face, and limits the growth by assumption. A lack of deposition by the precursor alone, or a window's upper end, is therefore no sign that it's stable. In the other limit, if its carbon can also become graphite with no barrier, which may be too easy, the precursor alone first goes on depositing at 300 °C in rev-vdW-DF2.", "rev-vdW-DF2": 573.0, "r²SCAN+rVV10": 623.0, "optB88-vdW": 573.0, "RPBE": 773.0}, {"member": "Ru(Me-amd)2(CO)2", "note": "With shared crowding, 348 K. In the model all sites are alike, and each fragment and top has the best place that was found, so on this face every site can act as the step's edge, and the terraces have no paths of their own. As the precursor lands, a ligand already lets go of much of its hold on the metal, so its binding includes that, and its first barriers aren't those of the whole molecule. Whether a search finds such a form is partly chance, and can make similar precursors' binding differ by over 2 eV. The precursor's carbon has no sink in the model's main runs, so any that stays shuts the face, and limits the growth by assumption. A lack of deposition by the precursor alone, or a window's upper end, is therefore no sign that it's stable.", "r²SCAN+rVV10": 423.0, "optB88-vdW": 448.0}, {"member": "Ru(PhEt)(chd)", "note": "In the model all sites are alike, and each fragment and top has the best place that was found, so on this face every site can act as the step's edge, and the terraces have no paths of their own. As the precursor lands, a ligand already lets go of much of its hold on the metal, so its binding includes that, and its first barriers aren't those of the whole molecule. Whether a search finds such a form is partly chance, and can make similar precursors' binding differ by over 2 eV. The precursor's carbon has no sink in the model's main runs, so any that stays shuts the face, and limits the growth by assumption. A lack of deposition by the precursor alone, or a window's upper end, is therefore no sign that it's stable. In the other limit, if its carbon can also become graphite with no barrier, which may be too easy, the precursor alone first goes on depositing at 275 °C in rev-vdW-DF2.", "optB88-vdW": 423.0, "RPBE": 473.0}, {"member": "Ru(acac)2(CO)2", "note": "No temperature can be given in RPBE. In the model all sites are alike, and each fragment and top has the best place that was found, so on this face every site can act as the step's edge, and the terraces have no paths of their own. The precursor's carbon has no sink in the model's main runs, so any that stays shuts the face, and limits the growth by assumption. A lack of deposition by the precursor alone, or a window's upper end, is therefore no sign that it's stable. In the other limit, if its carbon can also become graphite with no barrier, which may be too easy, the precursor alone first goes on depositing at 250 °C in rev-vdW-DF2.", "rev-vdW-DF2": 523.0, "optB88-vdW": 523.0}, {"member": "Ru(acac)3", "note": "No temperature can be given in RPBE. In the model all sites are alike, and each fragment and top has the best place that was found, so on this face every site can act as the step's edge, and the terraces have no paths of their own. As the precursor lands, a ligand already lets go of much of its hold on the metal, so its binding includes that, and its first barriers aren't those of the whole molecule. Whether a search finds such a form is partly chance, and can make similar precursors' binding differ by over 2 eV. The precursor's carbon has no sink in the model's main runs, so any that stays shuts the face, and limits the growth by assumption. A lack of deposition by the precursor alone, or a window's upper end, is therefore no sign that it's stable. In the other limit, if its carbon can also become graphite with no barrier, which may be too easy, the precursor alone first goes on depositing at 250 °C in rev-vdW-DF2.", "rev-vdW-DF2": 523.0, "optB88-vdW": 523.0}, {"member": "Ru(chd)(CO)3", "note": "Perhaps lower in rev-vdW-DF2, optB88-vdW and RPBE. In the model all sites are alike, and each fragment and top has the best place that was found, so on this face every site can act as the step's edge, and the terraces have no paths of their own. As the precursor lands, a ligand already lets go of much of its hold on the metal, so its binding includes that, and its first barriers aren't those of the whole molecule. Whether a search finds such a form is partly chance, and can make similar precursors' binding differ by over 2 eV. The precursor's carbon has no sink in the model's main runs, so any that stays shuts the face, and limits the growth by assumption. A lack of deposition by the precursor alone, or a window's upper end, is therefore no sign that it's stable. In the other limit, if its carbon can also become graphite with no barrier, which may be too easy, the precursor alone first goes on depositing at 50 °C in rev-vdW-DF2. Near or below the simulated amounts of O*, DFT's layers rebuild the face or react, so their saturation is unsure, and a real face may go on reacting.", "r²SCAN+rVV10": 348.0}, {"member": "Ru(cymene)(chd)", "note": "With shared crowding, 423 K. That run has only the shared steps, and may crowd the precursor's own O, N or Si differently, so either result may be false. In the model all sites are alike, and each fragment and top has the best place that was found, so on this face every site can act as the step's edge, and the terraces have no paths of their own. As the precursor lands, a ligand already lets go of much of its hold on the metal, so its binding includes that, and its first barriers aren't those of the whole molecule. Whether a search finds such a form is partly chance, and can make similar precursors' binding differ by over 2 eV. The precursor's carbon has no sink in the model's main runs, so any that stays shuts the face, and limits the growth by assumption. A lack of deposition by the precursor alone, or a window's upper end, is therefore no sign that it's stable.", "rev-vdW-DF2": 498.0, "optB88-vdW": 448.0}, {"member": "Ru(dmbd)(CO)3", "note": "With shared crowding, 448 K. In the model all sites are alike, and each fragment and top has the best place that was found, so on this face every site can act as the step's edge, and the terraces have no paths of their own. As the precursor lands, a ligand already lets go of much of its hold on the metal, so its binding includes that, and its first barriers aren't those of the whole molecule. Whether a search finds such a form is partly chance, and can make similar precursors' binding differ by over 2 eV. The precursor's carbon has no sink in the model's main runs, so any that stays shuts the face, and limits the growth by assumption. A lack of deposition by the precursor alone, or a window's upper end, is therefore no sign that it's stable. In the other limit, if its carbon can also become graphite with no barrier, which may be too easy, the precursor alone first goes on depositing at 200 °C in rev-vdW-DF2.", "rev-vdW-DF2": 473.0, "r²SCAN+rVV10": 498.0, "optB88-vdW": 473.0, "RPBE": 473.0}, {"member": "Ru(dmpd)2", "note": "In the model all sites are alike, and each fragment and top has the best place that was found, so on this face every site can act as the step's edge, and the terraces have no paths of their own. As the precursor lands, a ligand already lets go of much of its hold on the metal, so its binding includes that, and its first barriers aren't those of the whole molecule. Whether a search finds such a form is partly chance, and can make similar precursors' binding differ by over 2 eV. The precursor's carbon has no sink in the model's main runs, so any that stays shuts the face, and limits the growth by assumption. A lack of deposition by the precursor alone, or a window's upper end, is therefore no sign that it's stable.", "rev-vdW-DF2": 448.0, "r²SCAN+rVV10": 498.0, "optB88-vdW": 473.0, "RPBE": 473.0}, {"member": "Ru(tmm)(CO)3", "note": "With shared crowding, 473 K. In the model all sites are alike, and each fragment and top has the best place that was found, so on this face every site can act as the step's edge, and the terraces have no paths of their own. As the precursor lands, a ligand already lets go of much of its hold on the metal, so its binding includes that, and its first barriers aren't those of the whole molecule. Whether a search finds such a form is partly chance, and can make similar precursors' binding differ by over 2 eV. The precursor's carbon has no sink in the model's main runs, so any that stays shuts the face, and limits the growth by assumption. A lack of deposition by the precursor alone, or a window's upper end, is therefore no sign that it's stable.", "r²SCAN+rVV10": 423.0}, {"member": "RuCp2", "note": "In the model all sites are alike, and each fragment and top has the best place that was found, so on this face every site can act as the step's edge, and the terraces have no paths of their own. As the precursor lands, a ligand already lets go of much of its hold on the metal, so its binding includes that, and its first barriers aren't those of the whole molecule. Whether a search finds such a form is partly chance, and can make similar precursors' binding differ by over 2 eV. The precursor's carbon has no sink in the model's main runs, so any that stays shuts the face, and limits the growth by assumption. A lack of deposition by the precursor alone, or a window's upper end, is therefore no sign that it's stable. In the other limit, if its carbon can also become graphite with no barrier, which may be too easy, the precursor alone first goes on depositing at 300 °C in rev-vdW-DF2.", "rev-vdW-DF2": 573.0, "r²SCAN+rVV10": 623.0, "optB88-vdW": 573.0, "RPBE": 573.0}]}, {"quantity": "the width of the film's window of self-limited growth up to 400 °C, in K (25 for each temperature in it)", "methods_and_checks": ["Our own mean-field simulations of thermal ALD on one face of the film, every 25 °C from 50 to 650 °C, with rate constants from plane-wave DFT: rev-vdW-DF2's structures and vibrations, and each functional's single points. The model has only the film's own surface and buries free carbon only where a quantity says so, so it can miss the decomposition that ends a real window. It assumes that by-products never return, so that an uphill cycle can run, that a dose of Si or B limits itself, and that just one layer of a compound film can react in a cycle, and mixes freely. It also assumes that H and a co-reactant's own species don't crowd the precursor's, though in DFT's layers they do. Many windows rest on that, so a note gives rev-vdW-DF2's value with shared crowding where it differs. Each cycle has its own list of steps, whose choice can change a carbon-bearing precursor's growth hundreds of times, and decide whether there is any. A full layer can jam, since a step's products need their whole size in it, which can give a false lack of growth. Growth can be very sensitive to those sizes: making one residue 7% smaller cut one cycle's a hundredfold, and giving fragments that differ only in H their own sizes, in place of one, moved some onsets by over 200 K, in several functionals alike. Growth counts as the film's where it's near its composition, the precursor doesn't go on depositing with its residues, and no one foreign solid stays favoured, with over one atom a nm² of its foreign elements on the face, through all the doses (in unlimited growth, the precursor's) of the last cycle, or of most of the last ones where they swing. One usually is after some dose, so a real film may be impure. Growth doesn't count as self-limited where a longer dose of the precursor, or of a co-reactant with Al or Zn, was found to raise the deposit steeply, to several layers. All four functionals put every checked deposition from a halide, a carbonyl or RuO4 too far uphill, by about half of its enthalpy's mean size, so a lack of growth, or etching, may be false even where they agree. This model missed our pass mark against published processes (70% of each outcome right, and temperatures within 50 K, better than guessing their median and 75% in order). So did an earlier version, whose cases guided its changes. It ran at its own doses, on flat faces, and is fitted to no case, but wasn't built blind to any. Growth counted, self-limited or not, at any temperature that the paper tried, unless one foreign solid stayed favoured. The figures are rev-vdW-DF2's. Its new cases are too few for a pass. Of 6 processes that grew the metal, it grew it in 3, but all of those are just old cases with one more dose. In 6 that grew an oxide or a nitride, it grew no metal, but nothing else either. For 7 precursors, its temperatures of decomposition were a mean 219 K from the published ones (42% of the absolute temperature; +162 K with its sign), or 120 K (23%; +40 K) if their carbon can become graphite, against 85 K for guessing their median. Many of the published ones are only upper bounds, and one is disputed. On the old cases, which are no test of the changes, it grew the metal in 19 of the 24 that did (RPBE in 4, and rev-vdW-DF2 in 2 if every adsorbate crowds every other), and wrongly in 3 of the 11 that didn't. It was off by 78 K (16%; +58 K) in 18 lowest reported temperatures of growth, against 47 K for guessing, and by 267 K (50%; +255 K) in 8 of decomposition, or 126 K (24%; +37 K) with graphite, against 86 K. Temperatures outside 50 to 650 °C count as those ends, and without graphite 9 of the 15 precursors didn't decompose below 650 °C. Most of the processes that grew the metal burn the ligands of Ru, Rh or Ir, and none confirms the model's growth from a chloride, or of a silicide or an aluminide. The model also missed our pass mark on published processes for Co, Cu, Ni, Pt, W and four nitrides, with no silicide or aluminide among them. They were listed beforehand, but the model was then changed after runs on closely related cycles, and a few weren't calculated. In rev-vdW-DF2 it grew the metal in 13 of 15 that did (7 if every adsorbate crowds every other, and 4 in RPBE), though two of those were only a Cu precursor's own decomposition. The count stayed at 13 until more of nitrogen's steps were added, which made it 14, but that came after these results had been seen, so the gain is no test. It grew the metal in just 2 of 12 more that had been set aside as poorer tests. It grew a conducting nitride in 2 of 10 that did, and only from 450 °C. Of 28 that gave an oxide, another nitride or nothing, it wrongly grew the conductor in 11 (4 with that crowding), and nothing in 14. With O₂ or O₃ as the only co-reactant, all 12 processes of Co, Cu, Ni and W really gave oxides, but it gave the metal in 7. It was off by a mean 122 K (23% of the absolute temperature; +89 K with its sign) in 11 lowest reported temperatures of growth, most of all on the nitrides, against 79 K for guessing their median. In 11 temperatures of decomposition, many only bounds and none on Cu or Ni, it was off by 264 K (51%; +264 K), or 135 K (26%; +84 K) with graphite, against 66 K. Those figures count as 650 °C the 2 that didn't grow below that, and the 7 that didn't decompose (1 with graphite)."], "members": [{"member": "Ru(C2H5)Cp(CO)2", "note": "With shared crowding, 200 K. At 275 °C rev-vdW-DF2 favours solid C after Ru(C2H5)Cp(CO)2, by 0.56 eV an atom; and RuO2 after O2, by 0.70 eV an atom. The model keeps such atoms on top, for another dose to remove, so a real film may be less pure, or that solid. In the model all sites are alike, and each fragment and top has the best place that was found, so on this face every site can act as the step's edge, and the terraces have no paths of their own. As the precursor lands, a ligand already lets go of much of its hold on the metal, so its binding includes that, and its first barriers aren't those of the whole molecule. Whether a search finds such a form is partly chance, and can make similar precursors' binding differ by over 2 eV. The precursor's carbon has no sink in the model's main runs, so any that stays shuts the face, and limits the growth by assumption. A lack of deposition by the precursor alone, or a window's upper end, is therefore no sign that it's stable. In the other limit, if its carbon can also become graphite with no barrier, which may be too easy, the precursor alone first goes on depositing at 300 °C in rev-vdW-DF2. RuO2 or RuO3 leaves as fast as its vapour pressure in the model allows at 550 to 650 °C in rev-vdW-DF2; 600 to 650 °C in r²SCAN+rVV10; 525 to 650 °C in optB88-vdW; 400 to 575 °C in RPBE. That rate is an upper bound, and the pressure can be several powers of ten off, so any etching, onset or end of growth there is unsure. Up to 400 °C the film is etched as RuO4 in only some functionals (275 to 400 °C in RPBE), so that may be their error.", "rev-vdW-DF2": 275.0, "r²SCAN+rVV10": 250.0, "optB88-vdW": 250.0}, {"member": "Ru(C6H6)(chd)", "note": "With shared crowding, 0 K. At 275 °C rev-vdW-DF2 favours solid C after Ru(C6H6)(chd), by 0.55 eV an atom; and RuO2 after O2, by 0.70 eV an atom. The model keeps such atoms on top, for another dose to remove, so a real film may be less pure, or that solid. At 250 °C in RPBE the deposit rises in step with the precursor's dose, though the precursor alone deposits almost nothing. That run has only the shared steps, and may crowd the precursor's own O, N or Si differently, so either result may be false. In the model all sites are alike, and each fragment and top has the best place that was found, so on this face every site can act as the step's edge, and the terraces have no paths of their own. As the precursor lands, a ligand already lets go of much of its hold on the metal, so its binding includes that, and its first barriers aren't those of the whole molecule. Whether a search finds such a form is partly chance, and can make similar precursors' binding differ by over 2 eV. The precursor's carbon has no sink in the model's main runs, so any that stays shuts the face, and limits the growth by assumption. A lack of deposition by the precursor alone, or a window's upper end, is therefore no sign that it's stable. In the other limit, if its carbon can also become graphite with no barrier, which may be too easy, the precursor alone first goes on depositing at 300 °C in rev-vdW-DF2. RuO2 or RuO3 leaves as fast as its vapour pressure in the model allows at 550 to 650 °C in rev-vdW-DF2; 600 to 650 °C in r²SCAN+rVV10; 525 to 650 °C in optB88-vdW; 400 to 575 °C in RPBE. That rate is an upper bound, and the pressure can be several powers of ten off, so any etching, onset or end of growth there is unsure. Growth counts as self-limited at 475 to 500 °C in rev-vdW-DF2; 500 to 550 °C in r²SCAN+rVV10; 275 to 300 and 400 to 500 °C in optB88-vdW, though it's unlimited at a lower temperature. Only thresholds tell the two apart, so it may still rise in step with the dose. At 250 °C in rev-vdW-DF2; 300 °C in r²SCAN+rVV10; 275 °C in optB88-vdW the cycles don't settle, but swing, and their mean is given. Such swings need the model's uniform layer, and may not be real. Up to 400 °C the film is etched as RuO4 in only some functionals (275 to 400 °C in RPBE), so that may be their error.", "rev-vdW-DF2": 75.0, "r²SCAN+rVV10": 75.0, "optB88-vdW": 75.0}, {"member": "Ru(CH2CHCHCH2)(PhEt)", "note": "At 275 °C rev-vdW-DF2 favours solid C after Ru(CH2CHCHCH2)(PhEt), by 0.83 eV an atom; and RuO2 after O2, by 0.70 eV an atom. The model keeps such atoms on top, for another dose to remove, so a real film may be less pure, or that solid. That run has only the shared steps, and may crowd the precursor's own O, N or Si differently, so either result may be false. In the model all sites are alike, and each fragment and top has the best place that was found, so on this face every site can act as the step's edge, and the terraces have no paths of their own. As the precursor lands, a ligand already lets go of much of its hold on the metal, so its binding includes that, and its first barriers aren't those of the whole molecule. Whether a search finds such a form is partly chance, and can make similar precursors' binding differ by over 2 eV. The precursor's carbon has no sink in the model's main runs, so any that stays shuts the face, and limits the growth by assumption. A lack of deposition by the precursor alone, or a window's upper end, is therefore no sign that it's stable. In the other limit, if its carbon can also become graphite with no barrier, which may be too easy, the precursor alone first goes on depositing at 625 °C in rev-vdW-DF2. RuO2 or RuO3 leaves as fast as its vapour pressure in the model allows at 550 to 650 °C in rev-vdW-DF2; 600 to 650 °C in r²SCAN+rVV10; 525 to 650 °C in optB88-vdW; 400 to 575 °C in RPBE. That rate is an upper bound, and the pressure can be several powers of ten off, so any etching, onset or end of growth there is unsure. Up to 400 °C the film is etched as RuO4 in only some functionals (300 to 400 °C in RPBE), so that may be their error.", "rev-vdW-DF2": 275.0, "r²SCAN+rVV10": 250.0, "optB88-vdW": 325.0}, {"member": "Ru(EtCp)(dmpd)", "note": "At 275 °C rev-vdW-DF2 favours solid C after Ru(EtCp)(dmpd), by 1.05 eV an atom; and RuO2 after O2, by 0.70 eV an atom. The model keeps such atoms on top, for another dose to remove, so a real film may be less pure, or that solid. In the model all sites are alike, and each fragment and top has the best place that was found, so on this face every site can act as the step's edge, and the terraces have no paths of their own. As the precursor lands, a ligand already lets go of much of its hold on the metal, so its binding includes that, and its first barriers aren't those of the whole molecule. Whether a search finds such a form is partly chance, and can make similar precursors' binding differ by over 2 eV. The precursor's carbon has no sink in the model's main runs, so any that stays shuts the face, and limits the growth by assumption. A lack of deposition by the precursor alone, or a window's upper end, is therefore no sign that it's stable. In the other limit, if its carbon can also become graphite with no barrier, which may be too easy, the precursor alone first goes on depositing at 275 °C in rev-vdW-DF2. RuO2 or RuO3 leaves as fast as its vapour pressure in the model allows at 550 to 650 °C in rev-vdW-DF2; 600 to 650 °C in r²SCAN+rVV10; 525 to 650 °C in optB88-vdW; 400 to 575 °C in RPBE. That rate is an upper bound, and the pressure can be several powers of ten off, so any etching, onset or end of growth there is unsure. Such swings need the model's uniform layer, and may not be real. Up to 400 °C the film is etched as RuO4 in only some functionals (250 to 400 °C in RPBE), so that may be their error.", "rev-vdW-DF2": 275.0, "r²SCAN+rVV10": 250.0, "optB88-vdW": 250.0}, {"member": "Ru(EtCp)2", "note": "At 300 °C rev-vdW-DF2 favours solid C after Ru(EtCp)2, by 0.49 eV an atom; and RuO2 after O2, by 0.68 eV an atom. The model keeps such atoms on top, for another dose to remove, so a real film may be less pure, or that solid. In the model all sites are alike, and each fragment and top has the best place that was found, so on this face every site can act as the step's edge, and the terraces have no paths of their own. As the precursor lands, a ligand already lets go of much of its hold on the metal, so its binding includes that, and its first barriers aren't those of the whole molecule. Whether a search finds such a form is partly chance, and can make similar precursors' binding differ by over 2 eV. The precursor's carbon has no sink in the model's main runs, so any that stays shuts the face, and limits the growth by assumption. A lack of deposition by the precursor alone, or a window's upper end, is therefore no sign that it's stable. In the other limit, if its carbon can also become graphite with no barrier, which may be too easy, the precursor alone first goes on depositing at 300 °C in rev-vdW-DF2. RuO2 or RuO3 leaves as fast as its vapour pressure in the model allows at 550 to 650 °C in rev-vdW-DF2; 600 to 650 °C in r²SCAN+rVV10; 525 to 650 °C in optB88-vdW; 400 to 575 °C in RPBE. That rate is an upper bound, and the pressure can be several powers of ten off, so any etching, onset or end of growth there is unsure. Up to 400 °C the film is etched as RuO4 in only some functionals (200 to 400 °C in RPBE), so that may be their error.", "rev-vdW-DF2": 250.0, "r²SCAN+rVV10": 225.0, "optB88-vdW": 250.0}, {"member": "Ru(Me-amd)2(CO)2", "note": "With shared crowding, 0 K. The precursor's own deposition leaves 50 K of rev-vdW-DF2's window if its carbon can also become graphite with no barrier. At 250 °C rev-vdW-DF2 favours solid C after Ru(Me-amd)2(CO)2, by 0.62 eV an atom; and RuO2 after O2, by 0.72 eV an atom. The model keeps such atoms on top, for another dose to remove, so a real film may be less pure, or that solid. In the model all sites are alike, and each fragment and top has the best place that was found, so on this face every site can act as the step's edge, and the terraces have no paths of their own. As the precursor lands, a ligand already lets go of much of its hold on the metal, so its binding includes that, and its first barriers aren't those of the whole molecule. Whether a search finds such a form is partly chance, and can make similar precursors' binding differ by over 2 eV. The precursor's carbon has no sink in the model's main runs, so any that stays shuts the face, and limits the growth by assumption. A lack of deposition by the precursor alone, or a window's upper end, is therefore no sign that it's stable. RuO2 or RuO3 leaves as fast as its vapour pressure in the model allows at 550 to 650 °C in rev-vdW-DF2; 600 to 650 °C in r²SCAN+rVV10; 525 to 650 °C in optB88-vdW; 400 to 575 °C in RPBE. That rate is an upper bound, and the pressure can be several powers of ten off, so any etching, onset or end of growth there is unsure. Only thresholds tell the two apart, so it may still rise in step with the dose. Up to 400 °C the film is etched as RuO4 in only some functionals (300 to 400 °C in RPBE), so that may be their error.", "rev-vdW-DF2": 275.0, "r²SCAN+rVV10": 275.0, "optB88-vdW": 250.0}, {"member": "Ru(PhEt)(chd)", "note": "With shared crowding, 0 K. The model keeps such atoms on top, for another dose to remove, so a real film may be less pure, or that solid. In the model all sites are alike, and each fragment and top has the best place that was found, so on this face every site can act as the step's edge, and the terraces have no paths of their own. As the precursor lands, a ligand already lets go of much of its hold on the metal, so its binding includes that, and its first barriers aren't those of the whole molecule. Whether a search finds such a form is partly chance, and can make similar precursors' binding differ by over 2 eV. The precursor's carbon has no sink in the model's main runs, so any that stays shuts the face, and limits the growth by assumption. A lack of deposition by the precursor alone, or a window's upper end, is therefore no sign that it's stable. In the other limit, if its carbon can also become graphite with no barrier, which may be too easy, the precursor alone first goes on depositing at 275 °C in rev-vdW-DF2. RuO2 or RuO3 leaves as fast as its vapour pressure in the model allows at 550 to 650 °C in rev-vdW-DF2; 600 to 650 °C in r²SCAN+rVV10; 525 to 650 °C in optB88-vdW; 400 to 575 °C in RPBE. That rate is an upper bound, and the pressure can be several powers of ten off, so any etching, onset or end of growth there is unsure. Only thresholds tell the two apart, so it may still rise in step with the dose. Such swings need the model's uniform layer, and may not be real. Up to 400 °C the film is etched as RuO4 in only some functionals (275 to 400 °C in RPBE), so that may be their error.", "rev-vdW-DF2": 25.0, "r²SCAN+rVV10": 75.0, "optB88-vdW": 25.0}, {"member": "Ru(acac)2(CO)2", "note": "The precursor's own deposition leaves 75 K of rev-vdW-DF2's window if its carbon can also become graphite with no barrier. At 300 °C rev-vdW-DF2 favours solid C after Ru(acac)2(CO)2, by 0.53 eV an atom; and RuO2 after O2, by 0.68 eV an atom. The model keeps such atoms on top, for another dose to remove, so a real film may be less pure, or that solid. In the model all sites are alike, and each fragment and top has the best place that was found, so on this face every site can act as the step's edge, and the terraces have no paths of their own. The precursor's carbon has no sink in the model's main runs, so any that stays shuts the face, and limits the growth by assumption. A lack of deposition by the precursor alone, or a window's upper end, is therefore no sign that it's stable. In the other limit, if its carbon can also become graphite with no barrier, which may be too easy, the precursor alone first goes on depositing at 250 °C in rev-vdW-DF2. RuO2 or RuO3 leaves as fast as its vapour pressure in the model allows at 550 to 650 °C in rev-vdW-DF2; 600 to 650 °C in r²SCAN+rVV10; 525 to 650 °C in optB88-vdW; 400 to 575 °C in RPBE. That rate is an upper bound, and the pressure can be several powers of ten off, so any etching, onset or end of growth there is unsure.", "rev-vdW-DF2": 250.0, "r²SCAN+rVV10": 250.0, "optB88-vdW": 250.0}, {"member": "Ru(acac)3", "note": "At 275 °C rev-vdW-DF2 favours solid C after Ru(acac)3, by 0.57 eV an atom; and RuO2 after O2, by 0.70 eV an atom. The model keeps such atoms on top, for another dose to remove, so a real film may be less pure, or that solid. In the model all sites are alike, and each fragment and top has the best place that was found, so on this face every site can act as the step's edge, and the terraces have no paths of their own. As the precursor lands, a ligand already lets go of much of its hold on the metal, so its binding includes that, and its first barriers aren't those of the whole molecule. Whether a search finds such a form is partly chance, and can make similar precursors' binding differ by over 2 eV. The precursor's carbon has no sink in the model's main runs, so any that stays shuts the face, and limits the growth by assumption. A lack of deposition by the precursor alone, or a window's upper end, is therefore no sign that it's stable. In the other limit, if its carbon can also become graphite with no barrier, which may be too easy, the precursor alone first goes on depositing at 250 °C in rev-vdW-DF2. RuO2 or RuO3 leaves as fast as its vapour pressure in the model allows at 550 to 650 °C in rev-vdW-DF2; 600 to 650 °C in r²SCAN+rVV10; 525 to 650 °C in optB88-vdW; 400 to 575 °C in RPBE. That rate is an upper bound, and the pressure can be several powers of ten off, so any etching, onset or end of growth there is unsure. Up to 400 °C the film is etched as RuO4 in only some functionals (250 to 400 °C in RPBE), so that may be their error.", "rev-vdW-DF2": 275.0, "r²SCAN+rVV10": 250.0, "optB88-vdW": 250.0}, {"member": "Ru(chd)(CO)3", "note": "With shared crowding, 0 K. At 50 °C rev-vdW-DF2 favours solid C after Ru(chd)(CO)3, by 0.33 eV an atom; and RuO2 after O2, by 0.89 eV an atom. The model keeps such atoms on top, for another dose to remove, so a real film may be less pure, or that solid. In the model all sites are alike, and each fragment and top has the best place that was found, so on this face every site can act as the step's edge, and the terraces have no paths of their own. As the precursor lands, a ligand already lets go of much of its hold on the metal, so its binding includes that, and its first barriers aren't those of the whole molecule. Whether a search finds such a form is partly chance, and can make similar precursors' binding differ by over 2 eV. The precursor's carbon has no sink in the model's main runs, so any that stays shuts the face, and limits the growth by assumption. A lack of deposition by the precursor alone, or a window's upper end, is therefore no sign that it's stable. In the other limit, if its carbon can also become graphite with no barrier, which may be too easy, the precursor alone first goes on depositing at 50 °C in rev-vdW-DF2. RuO2 or RuO3 leaves as fast as its vapour pressure in the model allows at 550 to 650 °C in rev-vdW-DF2; 600 to 650 °C in r²SCAN+rVV10; 525 to 650 °C in optB88-vdW; 400 to 575 °C in RPBE. That rate is an upper bound, and the pressure can be several powers of ten off, so any etching, onset or end of growth there is unsure. Near or below the simulated amounts of O*, DFT's layers rebuild the face or react, so their saturation is unsure, and a real face may go on reacting.", "rev-vdW-DF2": 25.0, "r²SCAN+rVV10": 25.0, "optB88-vdW": 0.0}, {"member": "Ru(cymene)(chd)", "note": "With shared crowding, 50 K. At 275 °C rev-vdW-DF2 favours solid C after Ru(cymene)(chd), by 0.25 eV an atom; and RuO2 after O2, by 0.70 eV an atom; and C after H2, by 0.19 eV an atom. The model keeps such atoms on top, for another dose to remove, so a real film may be less pure, or that solid. That run has only the shared steps, and may crowd the precursor's own O, N or Si differently, so either result may be false. In the model all sites are alike, and each fragment and top has the best place that was found, so on this face every site can act as the step's edge, and the terraces have no paths of their own. As the precursor lands, a ligand already lets go of much of its hold on the metal, so its binding includes that, and its first barriers aren't those of the whole molecule. Whether a search finds such a form is partly chance, and can make similar precursors' binding differ by over 2 eV. The precursor's carbon has no sink in the model's main runs, so any that stays shuts the face, and limits the growth by assumption. A lack of deposition by the precursor alone, or a window's upper end, is therefore no sign that it's stable. RuO2 or RuO3 leaves as fast as its vapour pressure in the model allows at 550 to 650 °C in rev-vdW-DF2; 600 to 650 °C in r²SCAN+rVV10; 525 to 650 °C in optB88-vdW; 400 to 575 °C in RPBE. That rate is an upper bound, and the pressure can be several powers of ten off, so any etching, onset or end of growth there is unsure. Growth counts as self-limited at 350 to 450 °C in rev-vdW-DF2; 375 to 425 °C in optB88-vdW, though it's unlimited at a lower temperature. Only thresholds tell the two apart, so it may still rise in step with the dose. Up to 400 °C the film is etched as RuO4 in only some functionals (400 °C in RPBE), so that may be their error.", "rev-vdW-DF2": 250.0, "r²SCAN+rVV10": 150.0, "optB88-vdW": 50.0}, {"member": "Ru(dmbd)(CO)3", "note": "The precursor's own deposition leaves 75 K of rev-vdW-DF2's window if its carbon can also become graphite with no barrier. At 275 °C rev-vdW-DF2 favours solid C after Ru(dmbd)(CO)3, by 0.85 eV an atom; and RuO2 after O2, by 0.70 eV an atom. The model keeps such atoms on top, for another dose to remove, so a real film may be less pure, or that solid. In the model all sites are alike, and each fragment and top has the best place that was found, so on this face every site can act as the step's edge, and the terraces have no paths of their own. As the precursor lands, a ligand already lets go of much of its hold on the metal, so its binding includes that, and its first barriers aren't those of the whole molecule. Whether a search finds such a form is partly chance, and can make similar precursors' binding differ by over 2 eV. The precursor's carbon has no sink in the model's main runs, so any that stays shuts the face, and limits the growth by assumption. A lack of deposition by the precursor alone, or a window's upper end, is therefore no sign that it's stable. In the other limit, if its carbon can also become graphite with no barrier, which may be too easy, the precursor alone first goes on depositing at 200 °C in rev-vdW-DF2. RuO2 or RuO3 leaves as fast as its vapour pressure in the model allows at 550 to 650 °C in rev-vdW-DF2; 600 to 650 °C in r²SCAN+rVV10; 525 to 650 °C in optB88-vdW; 400 to 575 °C in RPBE. That rate is an upper bound, and the pressure can be several powers of ten off, so any etching, onset or end of growth there is unsure. Such swings need the model's uniform layer, and may not be real. Up to 400 °C the film is etched as RuO4 in only some functionals (275 to 400 °C in RPBE), so that may be their error.", "rev-vdW-DF2": 300.0, "r²SCAN+rVV10": 300.0, "optB88-vdW": 275.0}, {"member": "Ru(dmpd)2", "note": "With shared crowding, 200 K. At 250 °C rev-vdW-DF2 favours solid C after Ru(dmpd)2, by 0.74 eV an atom; and RuO2 after O2, by 0.72 eV an atom. The model keeps such atoms on top, for another dose to remove, so a real film may be less pure, or that solid. In the model all sites are alike, and each fragment and top has the best place that was found, so on this face every site can act as the step's edge, and the terraces have no paths of their own. As the precursor lands, a ligand already lets go of much of its hold on the metal, so its binding includes that, and its first barriers aren't those of the whole molecule. Whether a search finds such a form is partly chance, and can make similar precursors' binding differ by over 2 eV. The precursor's carbon has no sink in the model's main runs, so any that stays shuts the face, and limits the growth by assumption. A lack of deposition by the precursor alone, or a window's upper end, is therefore no sign that it's stable. RuO2 or RuO3 leaves as fast as its vapour pressure in the model allows at 550 to 650 °C in rev-vdW-DF2; 600 to 650 °C in r²SCAN+rVV10; 525 to 650 °C in optB88-vdW; 400 to 575 °C in RPBE. That rate is an upper bound, and the pressure can be several powers of ten off, so any etching, onset or end of growth there is unsure. Up to 400 °C the film is etched as RuO4 in only some functionals (250 to 400 °C in RPBE), so that may be their error.", "rev-vdW-DF2": 325.0, "r²SCAN+rVV10": 325.0, "optB88-vdW": 325.0}, {"member": "Ru(tmm)(CO)3", "note": "The precursor's own deposition leaves 0 K of rev-vdW-DF2's window if its carbon can also become graphite with no barrier. At 275 °C rev-vdW-DF2 favours solid C after Ru(tmm)(CO)3, by 0.93 eV an atom; and RuO2 after O2, by 0.70 eV an atom. The model keeps such atoms on top, for another dose to remove, so a real film may be less pure, or that solid. In the model all sites are alike, and each fragment and top has the best place that was found, so on this face every site can act as the step's edge, and the terraces have no paths of their own. As the precursor lands, a ligand already lets go of much of its hold on the metal, so its binding includes that, and its first barriers aren't those of the whole molecule. Whether a search finds such a form is partly chance, and can make similar precursors' binding differ by over 2 eV. The precursor's carbon has no sink in the model's main runs, so any that stays shuts the face, and limits the growth by assumption. A lack of deposition by the precursor alone, or a window's upper end, is therefore no sign that it's stable. RuO2 or RuO3 leaves as fast as its vapour pressure in the model allows at 550 to 650 °C in rev-vdW-DF2; 600 to 650 °C in r²SCAN+rVV10; 525 to 650 °C in optB88-vdW; 400 to 575 °C in RPBE. That rate is an upper bound, and the pressure can be several powers of ten off, so any etching, onset or end of growth there is unsure. Up to 400 °C the film is etched as RuO4 in only some functionals (275 to 400 °C in RPBE), so that may be their error.", "rev-vdW-DF2": 300.0, "r²SCAN+rVV10": 300.0, "optB88-vdW": 275.0}, {"member": "RuCp2", "note": "At 300 °C rev-vdW-DF2 favours solid C after RuCp2, by 0.67 eV an atom; and RuO2 after O2, by 0.68 eV an atom. The model keeps such atoms on top, for another dose to remove, so a real film may be less pure, or that solid. In the model all sites are alike, and each fragment and top has the best place that was found, so on this face every site can act as the step's edge, and the terraces have no paths of their own. As the precursor lands, a ligand already lets go of much of its hold on the metal, so its binding includes that, and its first barriers aren't those of the whole molecule. Whether a search finds such a form is partly chance, and can make similar precursors' binding differ by over 2 eV. The precursor's carbon has no sink in the model's main runs, so any that stays shuts the face, and limits the growth by assumption. A lack of deposition by the precursor alone, or a window's upper end, is therefore no sign that it's stable. In the other limit, if its carbon can also become graphite with no barrier, which may be too easy, the precursor alone first goes on depositing at 300 °C in rev-vdW-DF2. RuO2 or RuO3 leaves as fast as its vapour pressure in the model allows at 550 to 650 °C in rev-vdW-DF2; 600 to 650 °C in r²SCAN+rVV10; 525 to 650 °C in optB88-vdW; 400 to 575 °C in RPBE. That rate is an upper bound, and the pressure can be several powers of ten off, so any etching, onset or end of growth there is unsure. Up to 400 °C the film is etched as RuO4 in only some functionals (250 to 400 °C in RPBE), so that may be their error.", "rev-vdW-DF2": 250.0, "r²SCAN+rVV10": 225.0, "optB88-vdW": 250.0}]}]}